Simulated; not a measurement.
{"series": "Thermal ALD on Ir(111) with O3 and then H2", "what_changes": "the metal's precursor", "about": "These values are gathered from the members' own records, and the series may have further members that aren't given here. A pair of members is compared in the methods that have both. The methods disagree on it if two put it in opposite orders, each by more than any stated margin, and it's otherwise too close to tell if one is within that margin. Signs are counted likewise. A percentage is null where the mean size is within the margin. Agreement between methods doesn't show that they're right.", "quantities": [{"quantity": "the lowest temperature at which the film grows, limited or not, in K", "methods_and_checks": ["Our own mean-field simulations of thermal ALD on one face of the film, every 25 °C from 50 to 650 °C, with rate constants from plane-wave DFT: rev-vdW-DF2's structures and vibrations, and each functional's single points. The model has only the film's own surface and buries free carbon only where a quantity says so, so it can miss the decomposition that ends a real window. It assumes that by-products never return, so that an uphill cycle can run, that a dose of Si or B limits itself, and that just one layer of a compound film can react in a cycle, and mixes freely. It also assumes that H and a co-reactant's own species don't crowd the precursor's, though in DFT's layers they do. Many windows rest on that, so a note gives rev-vdW-DF2's value with shared crowding where it differs. Each cycle has its own list of steps, whose choice can change a carbon-bearing precursor's growth hundreds of times, and decide whether there is any. A full layer can jam, since a step's products need their whole size in it, which can give a false lack of growth. Growth can be very sensitive to those sizes: making one residue 7% smaller cut one cycle's a hundredfold, and giving fragments that differ only in H their own sizes, in place of one, moved some onsets by over 200 K, in several functionals alike. Growth counts as the film's where it's near its composition, the precursor doesn't go on depositing with its residues, and no one foreign solid stays favoured, with over one atom a nm² of its foreign elements on the face, through all the doses (in unlimited growth, the precursor's) of the last cycle, or of most of the last ones where they swing. One usually is after some dose, so a real film may be impure. Growth doesn't count as self-limited where a longer dose of the precursor, or of a co-reactant with Al or Zn, was found to raise the deposit steeply, to several layers. All four functionals put every checked deposition from a halide, a carbonyl or RuO4 too far uphill, by about half of its enthalpy's mean size, so a lack of growth, or etching, may be false even where they agree. This model missed our pass mark against published processes (70% of each outcome right, and temperatures within 50 K, better than guessing their median and 75% in order). So did an earlier version, whose cases guided its changes. It ran at its own doses, on flat faces, and is fitted to no case, but wasn't built blind to any. Growth counted, self-limited or not, at any temperature that the paper tried, unless one foreign solid stayed favoured. The figures are rev-vdW-DF2's. Its new cases are too few for a pass. Of 6 processes that grew the metal, it grew it in 3, but all of those are just old cases with one more dose. In 6 that grew an oxide or a nitride, it grew no metal, but nothing else either. For 7 precursors, its temperatures of decomposition were a mean 219 K from the published ones (42% of the absolute temperature; +162 K with its sign), or 120 K (23%; +40 K) if their carbon can become graphite, against 85 K for guessing their median. Many of the published ones are only upper bounds, and one is disputed. On the old cases, which are no test of the changes, it grew the metal in 19 of the 24 that did (RPBE in 4, and rev-vdW-DF2 in 2 if every adsorbate crowds every other), and wrongly in 3 of the 11 that didn't. It was off by 78 K (16%; +58 K) in 18 lowest reported temperatures of growth, against 47 K for guessing, and by 267 K (50%; +255 K) in 8 of decomposition, or 126 K (24%; +37 K) with graphite, against 86 K. Temperatures outside 50 to 650 °C count as those ends, and without graphite 9 of the 15 precursors didn't decompose below 650 °C. Most of the processes that grew the metal burn the ligands of Ru, Rh or Ir, and none confirms the model's growth from a chloride, or of a silicide or an aluminide. The model also missed our pass mark on published processes for Co, Cu, Ni, Pt, W and four nitrides, with no silicide or aluminide among them. They were listed beforehand, but the model was then changed after runs on closely related cycles, and a few weren't calculated. In rev-vdW-DF2 it grew the metal in 13 of 15 that did (7 if every adsorbate crowds every other, and 4 in RPBE), though two of those were only a Cu precursor's own decomposition. The count stayed at 13 until more of nitrogen's steps were added, which made it 14, but that came after these results had been seen, so the gain is no test. It grew the metal in just 2 of 12 more that had been set aside as poorer tests. It grew a conducting nitride in 2 of 10 that did, and only from 450 °C. Of 28 that gave an oxide, another nitride or nothing, it wrongly grew the conductor in 11 (4 with that crowding), and nothing in 14. With O₂ or O₃ as the only co-reactant, all 12 processes of Co, Cu, Ni and W really gave oxides, but it gave the metal in 7. It was off by a mean 122 K (23% of the absolute temperature; +89 K with its sign) in 11 lowest reported temperatures of growth, most of all on the nitrides, against 79 K for guessing their median. In 11 temperatures of decomposition, many only bounds and none on Cu or Ni, it was off by 264 K (51%; +264 K), or 135 K (26%; +84 K) with graphite, against 66 K. Those figures count as 650 °C the 2 that didn't grow below that, and the 7 that didn't decompose (1 with graphite)."], "members": [{"member": "Ir(C2H4)2(acac)", "note": "None up to 923 K in RPBE. With shared crowding, 498 K. At 250 °C rev-vdW-DF2 favours solid C after Ir(C2H4)2(acac), by 1.03 eV an atom; and IrO2 after O3, by 1.05 eV an atom. The model keeps such atoms on top, for another dose to remove, so a real film may be less pure, or that solid. The precursor's carbon has no sink in the model's main runs, so any that stays shuts the face, and limits the growth by assumption. A lack of deposition by the precursor alone, or a window's upper end, is therefore no sign that it's stable. In the other limit, if its carbon can also become graphite with no barrier, which may be too easy, the precursor alone first goes on depositing at 150 °C in rev-vdW-DF2. IrO2 or IrO3 leaves as fast as its vapour pressure in the model allows at 325 to 350 and 425 to 650 °C in rev-vdW-DF2; 500 to 650 °C in r²SCAN+rVV10; 325 to 650 °C in optB88-vdW. That rate is an upper bound, and the pressure can be several powers of ten off, so any etching, onset or end of growth there is unsure. Up to 400 °C the film is etched as IrO3 in only some functionals (400 °C in rev-vdW-DF2; 50 to 400 °C in RPBE), so that may be their error. At 50 °C that gas's vapour pressure is about 1e-21 Pa in rev-vdW-DF2, 1e-30 Pa in r²SCAN+rVV10, 1e-22 Pa in optB88-vdW and 1e2 Pa in RPBE.", "optB88-vdW": 448.0}, {"member": "Ir(C2H4)2Cp", "note": "None up to 923 K in RPBE. With shared crowding, 498 K. At 300 °C rev-vdW-DF2 favours solid C after Ir(C2H4)2Cp, by 0.79 eV an atom; and IrO2 after O3, by 0.99 eV an atom. The model keeps such atoms on top, for another dose to remove, so a real film may be less pure, or that solid. The precursor's carbon has no sink in the model's main runs, so any that stays shuts the face, and limits the growth by assumption. A lack of deposition by the precursor alone, or a window's upper end, is therefore no sign that it's stable. In the other limit, if its carbon can also become graphite with no barrier, which may be too easy, the precursor alone first goes on depositing at 400 °C in rev-vdW-DF2. IrO2 or IrO3 leaves as fast as its vapour pressure in the model allows at 325 to 350 and 425 to 650 °C in rev-vdW-DF2; 500 to 650 °C in r²SCAN+rVV10; 325 to 650 °C in optB88-vdW. That rate is an upper bound, and the pressure can be several powers of ten off, so any etching, onset or end of growth there is unsure. Up to 400 °C the film is etched as IrO3 in only some functionals (50 to 400 °C in RPBE), so that may be their error. At 50 °C that gas's vapour pressure is about 1e-21 Pa in rev-vdW-DF2, 1e-30 Pa in r²SCAN+rVV10, 1e-22 Pa in optB88-vdW and 1e2 Pa in RPBE.", "rev-vdW-DF2": 473.0, "r²SCAN+rVV10": 423.0, "optB88-vdW": 448.0}, {"member": "Ir(CH2CHCH2)(CO)3", "note": "Perhaps lower in optB88-vdW and RPBE. With shared crowding, none. The model keeps such atoms on top, for another dose to remove, so a real film may be less pure, or that solid. The precursor's carbon has no sink in the model's main runs, so any that stays shuts the face, and limits the growth by assumption. A lack of deposition by the precursor alone, or a window's upper end, is therefore no sign that it's stable. In the other limit, if its carbon can also become graphite with no barrier, which may be too easy, the precursor alone first goes on depositing at 75 °C in rev-vdW-DF2. IrO2 or IrO3 leaves as fast as its vapour pressure in the model allows at 325 to 350 and 425 to 650 °C in rev-vdW-DF2; 500 to 650 °C in r²SCAN+rVV10; 325 to 650 °C in optB88-vdW. That rate is an upper bound, and the pressure can be several powers of ten off, so any etching, onset or end of growth there is unsure. Only thresholds tell the two apart, so it may still rise in step with the dose. At 125 °C in RPBE the cycles don't settle, but swing, and their mean is given. Such swings need the model's uniform layer, and may not be real. Up to 400 °C the film is etched as IrO3 in only some functionals (75 to 400 °C in RPBE), so that may be their error. At 75 °C that gas's vapour pressure is about 1e-19 Pa in rev-vdW-DF2, 1e-27 Pa in r²SCAN+rVV10, 1e-20 Pa in optB88-vdW and 1e2 Pa in RPBE.", "rev-vdW-DF2": 348.0, "r²SCAN+rVV10": 348.0}, {"member": "Ir(CH2CHCH2)3", "note": "None up to 923 K in RPBE. Perhaps lower in optB88-vdW. With shared crowding, 498 K. At 250 °C rev-vdW-DF2 favours solid C after Ir(CH2CHCH2)3, by 1.07 eV an atom; and IrO2 after O3, by 1.05 eV an atom. The model keeps such atoms on top, for another dose to remove, so a real film may be less pure, or that solid. As the precursor lands, a ligand already lets go of much of its hold on the metal, so its binding includes that, and its first barriers aren't those of the whole molecule. Whether a search finds such a form is partly chance, and can make similar precursors' binding differ by over 2 eV. The precursor's carbon has no sink in the model's main runs, so any that stays shuts the face, and limits the growth by assumption. A lack of deposition by the precursor alone, or a window's upper end, is therefore no sign that it's stable. In the other limit, if its carbon can also become graphite with no barrier, which may be too easy, the precursor alone first goes on depositing at 200 °C in rev-vdW-DF2. IrO2 or IrO3 leaves as fast as its vapour pressure in the model allows at 325 to 350 and 425 to 650 °C in rev-vdW-DF2; 500 to 650 °C in r²SCAN+rVV10; 325 to 650 °C in optB88-vdW. That rate is an upper bound, and the pressure can be several powers of ten off, so any etching, onset or end of growth there is unsure. Up to 400 °C the film is etched as IrO3 in only some functionals (400 °C in rev-vdW-DF2; 400 °C in optB88-vdW; 50 to 400 °C in RPBE), so that may be their error. At 50 °C that gas's vapour pressure is about 1e-21 Pa in rev-vdW-DF2, 1e-30 Pa in r²SCAN+rVV10, 1e-22 Pa in optB88-vdW and 1e2 Pa in RPBE.", "rev-vdW-DF2": 373.0, "r²SCAN+rVV10": 373.0}, {"member": "Ir(CH2CHCHCH2)Cp", "note": "None up to 923 K in RPBE. With shared crowding, 498 K. The cycles already deposit from 373 K in rev-vdW-DF2 (solid C) and 373 K in optB88-vdW (solid C), and only the favouring of that solid keeps this from counting. How much of it would form wasn't calculated. The model keeps such atoms on top, for another dose to remove, so a real film may be less pure, or that solid. The precursor's carbon has no sink in the model's main runs, so any that stays shuts the face, and limits the growth by assumption. A lack of deposition by the precursor alone, or a window's upper end, is therefore no sign that it's stable. In the other limit, if its carbon can also become graphite with no barrier, which may be too easy, the precursor alone first goes on depositing at 475 °C in rev-vdW-DF2. IrO2 or IrO3 leaves as fast as its vapour pressure in the model allows at 325 to 350 and 425 to 650 °C in rev-vdW-DF2; 500 to 650 °C in r²SCAN+rVV10; 325 to 650 °C in optB88-vdW. That rate is an upper bound, and the pressure can be several powers of ten off, so any etching, onset or end of growth there is unsure. At 50 and 150 °C in r²SCAN+rVV10 the cycles don't settle, but swing, and their mean is given. Such swings need the model's uniform layer, and may not be real. Up to 400 °C the film is etched as IrO3 in only some functionals (400 °C in optB88-vdW; 50 to 400 °C in RPBE), so that may be their error. At 50 °C that gas's vapour pressure is about 1e-21 Pa in rev-vdW-DF2, 1e-30 Pa in r²SCAN+rVV10, 1e-22 Pa in optB88-vdW and 1e2 Pa in RPBE.", "rev-vdW-DF2": 448.0, "optB88-vdW": 498.0}, {"member": "Ir(EtCp)(CO)2", "note": "None up to 923 K in optB88-vdW and RPBE. With shared crowding, 498 K. The cycles already deposit from 473 K in rev-vdW-DF2 (solid C) and 423 K in optB88-vdW (solid C), and only the favouring of that solid keeps this from counting. How much of it would form wasn't calculated. At 350 °C rev-vdW-DF2 favours solid C after Ir(EtCp)(CO)2, by 1.00 eV an atom; and IrO2 after O3, by 0.95 eV an atom. The model keeps such atoms on top, for another dose to remove, so a real film may be less pure, or that solid. At 600 °C in r²SCAN+rVV10 the deposit rises in step with the precursor's dose, though the precursor alone deposits almost nothing. That run has only the shared steps, and may crowd the precursor's own O, N or Si differently, so either result may be false. As the precursor lands, a ligand already lets go of much of its hold on the metal, so its binding includes that, and its first barriers aren't those of the whole molecule. Whether a search finds such a form is partly chance, and can make similar precursors' binding differ by over 2 eV. The precursor's carbon has no sink in the model's main runs, so any that stays shuts the face, and limits the growth by assumption. A lack of deposition by the precursor alone, or a window's upper end, is therefore no sign that it's stable. IrO2 or IrO3 leaves as fast as its vapour pressure in the model allows at 325 to 350 and 425 to 650 °C in rev-vdW-DF2; 500 to 650 °C in r²SCAN+rVV10; 350 to 650 °C in optB88-vdW. That rate is an upper bound, and the pressure can be several powers of ten off, so any etching, onset or end of growth there is unsure. At 300 °C in r²SCAN+rVV10 the cycles don't settle, but swing, and their mean is given. Such swings need the model's uniform layer, and may not be real. Up to 400 °C the film is etched as IrO3 in only some functionals (50 to 400 °C in RPBE), so that may be their error. At 50 °C that gas's vapour pressure is about 1e-21 Pa in rev-vdW-DF2, 1e-30 Pa in r²SCAN+rVV10, 1e-22 Pa in optB88-vdW and 1e2 Pa in RPBE.", "rev-vdW-DF2": 573.0, "r²SCAN+rVV10": 573.0}, {"member": "Ir(EtCp)(chd)", "note": "None up to 923 K in RPBE. With shared crowding, none. At 325 °C rev-vdW-DF2 favours solid C after Ir(EtCp)(chd), by 0.67 eV an atom; and IrO2 after O3, by 0.97 eV an atom. The model keeps such atoms on top, for another dose to remove, so a real film may be less pure, or that solid. The precursor's carbon has no sink in the model's main runs, so any that stays shuts the face, and limits the growth by assumption. A lack of deposition by the precursor alone, or a window's upper end, is therefore no sign that it's stable. In the other limit, if its carbon can also become graphite with no barrier, which may be too easy, the precursor alone first goes on depositing at 350 °C in rev-vdW-DF2. IrO2 or IrO3 leaves as fast as its vapour pressure in the model allows at 325 to 350 and 425 to 650 °C in rev-vdW-DF2; 500 to 650 °C in r²SCAN+rVV10; 325 to 650 °C in optB88-vdW. That rate is an upper bound, and the pressure can be several powers of ten off, so any etching, onset or end of growth there is unsure. Up to 400 °C the film is etched as IrO3 in only some functionals (400 °C in rev-vdW-DF2; 400 °C in optB88-vdW; 50 to 400 °C in RPBE), so that may be their error. At 50 °C that gas's vapour pressure is about 1e-21 Pa in rev-vdW-DF2, 1e-30 Pa in r²SCAN+rVV10, 1e-22 Pa in optB88-vdW and 1e2 Pa in RPBE.", "rev-vdW-DF2": 523.0, "r²SCAN+rVV10": 498.0, "optB88-vdW": 498.0}, {"member": "Ir(EtCp)(cod)", "note": "None up to 923 K in RPBE. With shared crowding, none. At 350 °C rev-vdW-DF2 favours solid C after Ir(EtCp)(cod), by 0.72 eV an atom; and IrO2 after O3, by 0.95 eV an atom. The model keeps such atoms on top, for another dose to remove, so a real film may be less pure, or that solid. The precursor's carbon has no sink in the model's main runs, so any that stays shuts the face, and limits the growth by assumption. A lack of deposition by the precursor alone, or a window's upper end, is therefore no sign that it's stable. In the other limit, if its carbon can also become graphite with no barrier, which may be too easy, the precursor alone first goes on depositing at 350 °C in rev-vdW-DF2. IrO2 or IrO3 leaves as fast as its vapour pressure in the model allows at 325 to 350 and 425 to 650 °C in rev-vdW-DF2; 500 to 650 °C in r²SCAN+rVV10; 350 to 650 °C in optB88-vdW. That rate is an upper bound, and the pressure can be several powers of ten off, so any etching, onset or end of growth there is unsure. Such swings need the model's uniform layer, and may not be real. Up to 400 °C the film is etched as IrO3 in only some functionals (400 °C in rev-vdW-DF2; 400 °C in optB88-vdW; 50 to 400 °C in RPBE), so that may be their error. At 50 °C that gas's vapour pressure is about 1e-21 Pa in rev-vdW-DF2, 1e-30 Pa in r²SCAN+rVV10, 1e-22 Pa in optB88-vdW and 1e2 Pa in RPBE.", "rev-vdW-DF2": 573.0, "r²SCAN+rVV10": 598.0, "optB88-vdW": 548.0}, {"member": "Ir(Me-amd)(CO)2", "note": "None up to 923 K in RPBE. With shared crowding, 498 K. How much of it would form wasn't calculated. The model keeps such atoms on top, for another dose to remove, so a real film may be less pure, or that solid. The precursor's carbon has no sink in the model's main runs, so any that stays shuts the face, and limits the growth by assumption. A lack of deposition by the precursor alone, or a window's upper end, is therefore no sign that it's stable. IrO2 or IrO3 leaves as fast as its vapour pressure in the model allows at 325 to 350 and 425 to 650 °C in rev-vdW-DF2; 500 to 650 °C in r²SCAN+rVV10; 325 to 650 °C in optB88-vdW. That rate is an upper bound, and the pressure can be several powers of ten off, so any etching, onset or end of growth there is unsure. At 125 °C in r²SCAN+rVV10 the cycles don't settle, but swing, and their mean is given. Such swings need the model's uniform layer, and may not be real. Up to 400 °C the film is etched as IrO3 in only some functionals (50 to 400 °C in RPBE), so that may be their error. At 50 °C that gas's vapour pressure is about 1e-21 Pa in rev-vdW-DF2, 1e-30 Pa in r²SCAN+rVV10, 1e-22 Pa in optB88-vdW and 1e2 Pa in RPBE.", "rev-vdW-DF2": 423.0, "optB88-vdW": 373.0}, {"member": "Ir(MeCp)(chd)", "note": "None up to 923 K in RPBE. With shared crowding, 423 K. The cycles already deposit from 348 K in optB88-vdW (solid C), and only the favouring of that solid keeps this from counting. How much of it would form wasn't calculated. At 250 °C rev-vdW-DF2 favours solid C after Ir(MeCp)(chd), by 0.65 eV an atom; and IrO2 after O3, by 1.05 eV an atom. The model keeps such atoms on top, for another dose to remove, so a real film may be less pure, or that solid. The precursor's carbon has no sink in the model's main runs, so any that stays shuts the face, and limits the growth by assumption. A lack of deposition by the precursor alone, or a window's upper end, is therefore no sign that it's stable. In the other limit, if its carbon can also become graphite with no barrier, which may be too easy, the precursor alone first goes on depositing at 425 °C in rev-vdW-DF2. IrO2 or IrO3 leaves as fast as its vapour pressure in the model allows at 325 to 350 and 425 to 650 °C in rev-vdW-DF2; 500 to 650 °C in r²SCAN+rVV10; 325 to 650 °C in optB88-vdW. That rate is an upper bound, and the pressure can be several powers of ten off, so any etching, onset or end of growth there is unsure. Up to 400 °C the film is etched as IrO3 in only some functionals (400 °C in rev-vdW-DF2; 50 to 400 °C in RPBE), so that may be their error. At 50 °C that gas's vapour pressure is about 1e-21 Pa in rev-vdW-DF2, 1e-30 Pa in r²SCAN+rVV10, 1e-22 Pa in optB88-vdW and 1e2 Pa in RPBE.", "rev-vdW-DF2": 373.0, "r²SCAN+rVV10": 348.0, "optB88-vdW": 373.0}, {"member": "Ir(MeCp)(cod)", "note": "None up to 923 K in RPBE. With shared crowding, none. At 325 °C rev-vdW-DF2 favours solid C after Ir(MeCp)(cod), by 0.84 eV an atom; and IrO2 after O3, by 0.97 eV an atom. The model keeps such atoms on top, for another dose to remove, so a real film may be less pure, or that solid. The precursor's carbon has no sink in the model's main runs, so any that stays shuts the face, and limits the growth by assumption. A lack of deposition by the precursor alone, or a window's upper end, is therefore no sign that it's stable. In the other limit, if its carbon can also become graphite with no barrier, which may be too easy, the precursor alone first goes on depositing at 400 °C in rev-vdW-DF2. IrO2 or IrO3 leaves as fast as its vapour pressure in the model allows at 325 to 350 and 425 to 650 °C in rev-vdW-DF2; 500 to 650 °C in r²SCAN+rVV10; 325 to 650 °C in optB88-vdW. That rate is an upper bound, and the pressure can be several powers of ten off, so any etching, onset or end of growth there is unsure. Up to 400 °C the film is etched as IrO3 in only some functionals (400 °C in rev-vdW-DF2; 400 °C in optB88-vdW; 50 to 400 °C in RPBE), so that may be their error. At 50 °C that gas's vapour pressure is about 1e-21 Pa in rev-vdW-DF2, 1e-30 Pa in r²SCAN+rVV10, 1e-22 Pa in optB88-vdW and 1e2 Pa in RPBE.", "rev-vdW-DF2": 548.0, "r²SCAN+rVV10": 548.0, "optB88-vdW": 548.0}, {"member": "Ir(acac)(CO)2", "note": "None up to 923 K in RPBE. With shared crowding, 498 K. The model keeps such atoms on top, for another dose to remove, so a real film may be less pure, or that solid. The precursor's carbon has no sink in the model's main runs, so any that stays shuts the face, and limits the growth by assumption. A lack of deposition by the precursor alone, or a window's upper end, is therefore no sign that it's stable. IrO2 or IrO3 leaves as fast as its vapour pressure in the model allows at 325 to 350 and 425 to 650 °C in rev-vdW-DF2; 500 to 650 °C in r²SCAN+rVV10; 325 to 650 °C in optB88-vdW. That rate is an upper bound, and the pressure can be several powers of ten off, so any etching, onset or end of growth there is unsure. Up to 400 °C the film is etched as IrO3 in only some functionals (50 to 400 °C in RPBE), so that may be their error. At 50 °C that gas's vapour pressure is about 1e-21 Pa in rev-vdW-DF2, 1e-30 Pa in r²SCAN+rVV10, 1e-22 Pa in optB88-vdW and 1e2 Pa in RPBE.", "r²SCAN+rVV10": 373.0, "optB88-vdW": 423.0}, {"member": "Ir(acac)3", "note": "None up to 923 K in RPBE. With shared crowding, 498 K. At 250 °C rev-vdW-DF2 favours solid C after Ir(acac)3, by 0.86 eV an atom; and IrO2 after O3, by 1.05 eV an atom. The model keeps such atoms on top, for another dose to remove, so a real film may be less pure, or that solid. The precursor's carbon has no sink in the model's main runs, so any that stays shuts the face, and limits the growth by assumption. A lack of deposition by the precursor alone, or a window's upper end, is therefore no sign that it's stable. IrO2 or IrO3 leaves as fast as its vapour pressure in the model allows at 325 to 350 and 425 to 650 °C in rev-vdW-DF2; 500 to 650 °C in r²SCAN+rVV10; 325 to 650 °C in optB88-vdW. That rate is an upper bound, and the pressure can be several powers of ten off, so any etching, onset or end of growth there is unsure. Up to 400 °C the film is etched as IrO3 in only some functionals (400 °C in rev-vdW-DF2; 400 °C in optB88-vdW; 50 to 400 °C in RPBE), so that may be their error. At 50 °C that gas's vapour pressure is about 1e-21 Pa in rev-vdW-DF2, 1e-30 Pa in r²SCAN+rVV10, 1e-22 Pa in optB88-vdW and 1e2 Pa in RPBE.", "rev-vdW-DF2": 423.0, "optB88-vdW": 448.0}, {"member": "Ir(cod)Cp", "note": "None up to 923 K in RPBE. With shared crowding, 598 K. At 350 °C rev-vdW-DF2 favours solid C after Ir(cod)Cp, by 0.85 eV an atom; and IrO2 after O3, by 0.95 eV an atom. The model keeps such atoms on top, for another dose to remove, so a real film may be less pure, or that solid. The precursor's carbon has no sink in the model's main runs, so any that stays shuts the face, and limits the growth by assumption. A lack of deposition by the precursor alone, or a window's upper end, is therefore no sign that it's stable. In the other limit, if its carbon can also become graphite with no barrier, which may be too easy, the precursor alone first goes on depositing at 450 °C in rev-vdW-DF2. IrO2 or IrO3 leaves as fast as its vapour pressure in the model allows at 325 to 350 and 425 to 650 °C in rev-vdW-DF2; 500 to 650 °C in r²SCAN+rVV10; 325 to 650 °C in optB88-vdW. That rate is an upper bound, and the pressure can be several powers of ten off, so any etching, onset or end of growth there is unsure. Up to 400 °C the film is etched as IrO3 in only some functionals (400 °C in rev-vdW-DF2; 400 °C in optB88-vdW; 50 to 400 °C in RPBE), so that may be their error. At 50 °C that gas's vapour pressure is about 1e-21 Pa in rev-vdW-DF2, 1e-30 Pa in r²SCAN+rVV10, 1e-22 Pa in optB88-vdW and 1e2 Pa in RPBE.", "rev-vdW-DF2": 573.0, "r²SCAN+rVV10": 598.0, "optB88-vdW": 548.0}, {"member": "Ir(hfac)(CO)2", "note": "None up to 923 K in RPBE. With shared crowding, 598 K. The model keeps such atoms on top, for another dose to remove, so a real film may be less pure, or that solid. The precursor's carbon has no sink in the model's main runs, so any that stays shuts the face, and limits the growth by assumption. A lack of deposition by the precursor alone, or a window's upper end, is therefore no sign that it's stable. In the other limit, if its carbon can also become graphite with no barrier, which may be too easy, the precursor alone still stops up to 650 °C in rev-vdW-DF2. Other residues, or fragments that don't reach bare C, can still shut the face, so that is no sign of stability either. IrO2 or IrO3 leaves as fast as its vapour pressure in the model allows at 325 to 350 and 400 to 650 °C in rev-vdW-DF2; 500 to 650 °C in r²SCAN+rVV10; 325 to 650 °C in optB88-vdW. That rate is an upper bound, and the pressure can be several powers of ten off, so any etching, onset or end of growth there is unsure. Up to 400 °C the film is etched as IrO3 in only some functionals (50 to 400 °C in RPBE), so that may be their error. At 50 °C that gas's vapour pressure is about 1e-21 Pa in rev-vdW-DF2, 1e-30 Pa in r²SCAN+rVV10, 1e-22 Pa in optB88-vdW and 1e2 Pa in RPBE.", "rev-vdW-DF2": 423.0, "r²SCAN+rVV10": 448.0, "optB88-vdW": 423.0}, {"member": "IrCl(CO)3", "note": "With shared crowding, 423 K. The model keeps such atoms on top, for another dose to remove, so a real film may be less pure, or that solid. The precursor's carbon has no sink in the model's main runs, so any that stays shuts the face, and limits the growth by assumption. A lack of deposition by the precursor alone, or a window's upper end, is therefore no sign that it's stable. In the other limit, if its carbon can also become graphite with no barrier, which may be too easy, the precursor alone first goes on depositing at 200 °C in rev-vdW-DF2. IrCl3 (which is assumed to be as volatile as IrI3) or IrO2 or IrO3 leaves as fast as its vapour pressure in the model allows at 325 to 350 and 425 to 650 °C in rev-vdW-DF2; 500 to 650 °C in r²SCAN+rVV10; 325 to 650 °C in optB88-vdW. That rate is an upper bound, and the pressure can be several powers of ten off, so any etching, onset or end of growth there is unsure.", "rev-vdW-DF2": 373.0, "r²SCAN+rVV10": 373.0, "optB88-vdW": 373.0, "RPBE": 473.0}, {"member": "IrCp(CO)2", "note": "None up to 923 K in RPBE. Perhaps lower in r²SCAN+rVV10. With shared crowding, 498 K. The model keeps such atoms on top, for another dose to remove, so a real film may be less pure, or that solid. As the precursor lands, a ligand already lets go of much of its hold on the metal, so its binding includes that, and its first barriers aren't those of the whole molecule. Whether a search finds such a form is partly chance, and can make similar precursors' binding differ by over 2 eV. The precursor's carbon has no sink in the model's main runs, so any that stays shuts the face, and limits the growth by assumption. A lack of deposition by the precursor alone, or a window's upper end, is therefore no sign that it's stable. In the other limit, if its carbon can also become graphite with no barrier, which may be too easy, the precursor alone first goes on depositing at 450 °C in rev-vdW-DF2. IrO2 or IrO3 leaves as fast as its vapour pressure in the model allows at 325 to 350 and 425 to 650 °C in rev-vdW-DF2; 500 to 650 °C in r²SCAN+rVV10; 325 to 650 °C in optB88-vdW. That rate is an upper bound, and the pressure can be several powers of ten off, so any etching, onset or end of growth there is unsure. At 150 °C in rev-vdW-DF2; 150 °C in optB88-vdW the cycles don't settle, but swing, and their mean is given. Such swings need the model's uniform layer, and may not be real. Up to 400 °C the film is etched as IrO3 in only some functionals (50 to 400 °C in RPBE), so that may be their error. At 50 °C that gas's vapour pressure is about 1e-21 Pa in rev-vdW-DF2, 1e-30 Pa in r²SCAN+rVV10, 1e-22 Pa in optB88-vdW and 1e2 Pa in RPBE.", "rev-vdW-DF2": 423.0, "optB88-vdW": 423.0}, {"member": "IrH(CO)4", "note": "Perhaps lower in rev-vdW-DF2, r²SCAN+rVV10, optB88-vdW and RPBE. At 75 °C rev-vdW-DF2 favours solid IrO2 after O3, by 1.26 eV an atom. The model keeps such atoms on top, for another dose to remove, so a real film may be less pure, or that solid. The precursor's carbon has no sink in the model's main runs, so any that stays shuts the face, and limits the growth by assumption. A lack of deposition by the precursor alone, or a window's upper end, is therefore no sign that it's stable. In the other limit, if its carbon can also become graphite with no barrier, which may be too easy, the precursor alone first goes on depositing at 75 °C in rev-vdW-DF2. IrO2 or IrO3 leaves as fast as its vapour pressure in the model allows at 325 to 350 and 425 to 650 °C in rev-vdW-DF2; 500 to 650 °C in r²SCAN+rVV10; 325 to 650 °C in optB88-vdW. That rate is an upper bound, and the pressure can be several powers of ten off, so any etching, onset or end of growth there is unsure. Up to 400 °C the film is etched as IrO3 in only some functionals (150 to 400 °C in RPBE), so that may be their error. At 150 °C that gas's vapour pressure is about 1e-13 Pa in rev-vdW-DF2, 1e-20 Pa in r²SCAN+rVV10, 1e-14 Pa in optB88-vdW and 1e4 Pa in RPBE. Near or below the simulated amounts of O*, DFT's layers rebuild the face or react, so their saturation is unsure, and a real face may go on reacting."}, {"member": "IrH(PF3)4", "note": "None up to 923 K in RPBE. Perhaps lower in rev-vdW-DF2, r²SCAN+rVV10 and optB88-vdW. With shared crowding, 598 K. At 125 °C rev-vdW-DF2 favours solid IrO2 after O3, by 1.19 eV an atom. The model keeps such atoms on top, for another dose to remove, so a real film may be less pure, or that solid. IrO2 or IrO3 leaves as fast as its vapour pressure in the model allows at 325 to 350 and 425 to 650 °C in rev-vdW-DF2; 500 to 650 °C in r²SCAN+rVV10; 325 to 650 °C in optB88-vdW. That rate is an upper bound, and the pressure can be several powers of ten off, so any etching, onset or end of growth there is unsure. Only thresholds tell the two apart, so it may still rise in step with the dose. Up to 400 °C the film is etched as IrO3 in only some functionals (350 to 400 °C in rev-vdW-DF2; 375 to 400 °C in optB88-vdW; 50 to 400 °C in RPBE), so that may be their error. At 50 °C that gas's vapour pressure is about 1e-21 Pa in rev-vdW-DF2, 1e-30 Pa in r²SCAN+rVV10, 1e-22 Pa in optB88-vdW and 1e2 Pa in RPBE. Near or below the simulated amounts of O*, DFT's layers rebuild the face or react, so their saturation is unsure, and a real face may go on reacting."}]}, {"quantity": "the lowest temperature at which the precursor by itself goes on depositing its metal, or a carbide, nitride, oxide or phosphide of it, in K", "methods_and_checks": ["Our own mean-field simulations of thermal ALD on one face of the film, every 25 °C from 50 to 650 °C, with rate constants from plane-wave DFT: rev-vdW-DF2's structures and vibrations, and each functional's single points. The model has only the film's own surface and buries free carbon only where a quantity says so, so it can miss the decomposition that ends a real window. It assumes that by-products never return, so that an uphill cycle can run, that a dose of Si or B limits itself, and that just one layer of a compound film can react in a cycle, and mixes freely. It also assumes that H and a co-reactant's own species don't crowd the precursor's, though in DFT's layers they do. Many windows rest on that, so a note gives rev-vdW-DF2's value with shared crowding where it differs. Each cycle has its own list of steps, whose choice can change a carbon-bearing precursor's growth hundreds of times, and decide whether there is any. A full layer can jam, since a step's products need their whole size in it, which can give a false lack of growth. Growth can be very sensitive to those sizes: making one residue 7% smaller cut one cycle's a hundredfold, and giving fragments that differ only in H their own sizes, in place of one, moved some onsets by over 200 K, in several functionals alike. Growth counts as the film's where it's near its composition, the precursor doesn't go on depositing with its residues, and no one foreign solid stays favoured, with over one atom a nm² of its foreign elements on the face, through all the doses (in unlimited growth, the precursor's) of the last cycle, or of most of the last ones where they swing. One usually is after some dose, so a real film may be impure. Growth doesn't count as self-limited where a longer dose of the precursor, or of a co-reactant with Al or Zn, was found to raise the deposit steeply, to several layers. All four functionals put every checked deposition from a halide, a carbonyl or RuO4 too far uphill, by about half of its enthalpy's mean size, so a lack of growth, or etching, may be false even where they agree. This model missed our pass mark against published processes (70% of each outcome right, and temperatures within 50 K, better than guessing their median and 75% in order). So did an earlier version, whose cases guided its changes. It ran at its own doses, on flat faces, and is fitted to no case, but wasn't built blind to any. Growth counted, self-limited or not, at any temperature that the paper tried, unless one foreign solid stayed favoured. The figures are rev-vdW-DF2's. Its new cases are too few for a pass. Of 6 processes that grew the metal, it grew it in 3, but all of those are just old cases with one more dose. In 6 that grew an oxide or a nitride, it grew no metal, but nothing else either. For 7 precursors, its temperatures of decomposition were a mean 219 K from the published ones (42% of the absolute temperature; +162 K with its sign), or 120 K (23%; +40 K) if their carbon can become graphite, against 85 K for guessing their median. Many of the published ones are only upper bounds, and one is disputed. On the old cases, which are no test of the changes, it grew the metal in 19 of the 24 that did (RPBE in 4, and rev-vdW-DF2 in 2 if every adsorbate crowds every other), and wrongly in 3 of the 11 that didn't. It was off by 78 K (16%; +58 K) in 18 lowest reported temperatures of growth, against 47 K for guessing, and by 267 K (50%; +255 K) in 8 of decomposition, or 126 K (24%; +37 K) with graphite, against 86 K. Temperatures outside 50 to 650 °C count as those ends, and without graphite 9 of the 15 precursors didn't decompose below 650 °C. Most of the processes that grew the metal burn the ligands of Ru, Rh or Ir, and none confirms the model's growth from a chloride, or of a silicide or an aluminide. The model also missed our pass mark on published processes for Co, Cu, Ni, Pt, W and four nitrides, with no silicide or aluminide among them. They were listed beforehand, but the model was then changed after runs on closely related cycles, and a few weren't calculated. In rev-vdW-DF2 it grew the metal in 13 of 15 that did (7 if every adsorbate crowds every other, and 4 in RPBE), though two of those were only a Cu precursor's own decomposition. The count stayed at 13 until more of nitrogen's steps were added, which made it 14, but that came after these results had been seen, so the gain is no test. It grew the metal in just 2 of 12 more that had been set aside as poorer tests. It grew a conducting nitride in 2 of 10 that did, and only from 450 °C. Of 28 that gave an oxide, another nitride or nothing, it wrongly grew the conductor in 11 (4 with that crowding), and nothing in 14. With O₂ or O₃ as the only co-reactant, all 12 processes of Co, Cu, Ni and W really gave oxides, but it gave the metal in 7. It was off by a mean 122 K (23% of the absolute temperature; +89 K with its sign) in 11 lowest reported temperatures of growth, most of all on the nitrides, against 79 K for guessing their median. In 11 temperatures of decomposition, many only bounds and none on Cu or Ni, it was off by 264 K (51%; +264 K), or 135 K (26%; +84 K) with graphite, against 66 K. Those figures count as 650 °C the 2 that didn't grow below that, and the 7 that didn't decompose (1 with graphite)."], "members": [{"member": "Ir(C2H4)2(acac)", "note": "No temperature can be given in RPBE. The precursor's carbon has no sink in the model's main runs, so any that stays shuts the face, and limits the growth by assumption. A lack of deposition by the precursor alone, or a window's upper end, is therefore no sign that it's stable. In the other limit, if its carbon can also become graphite with no barrier, which may be too easy, the precursor alone first goes on depositing at 150 °C in rev-vdW-DF2.", "rev-vdW-DF2": 623.0, "r²SCAN+rVV10": 648.0, "optB88-vdW": 598.0}, {"member": "Ir(C2H4)2Cp", "note": "No temperature can be given in rev-vdW-DF2, r²SCAN+rVV10, optB88-vdW and RPBE. The precursor's carbon has no sink in the model's main runs, so any that stays shuts the face, and limits the growth by assumption. A lack of deposition by the precursor alone, or a window's upper end, is therefore no sign that it's stable. In the other limit, if its carbon can also become graphite with no barrier, which may be too easy, the precursor alone first goes on depositing at 400 °C in rev-vdW-DF2."}, {"member": "Ir(CH2CHCH2)(CO)3", "note": "With shared crowding, 373 K. The precursor's carbon has no sink in the model's main runs, so any that stays shuts the face, and limits the growth by assumption. A lack of deposition by the precursor alone, or a window's upper end, is therefore no sign that it's stable. In the other limit, if its carbon can also become graphite with no barrier, which may be too easy, the precursor alone first goes on depositing at 75 °C in rev-vdW-DF2.", "rev-vdW-DF2": 348.0, "r²SCAN+rVV10": 373.0, "optB88-vdW": 348.0, "RPBE": 473.0}, {"member": "Ir(CH2CHCH2)3", "note": "No temperature can be given in RPBE. With shared crowding, 623 K. As the precursor lands, a ligand already lets go of much of its hold on the metal, so its binding includes that, and its first barriers aren't those of the whole molecule. Whether a search finds such a form is partly chance, and can make similar precursors' binding differ by over 2 eV. The precursor's carbon has no sink in the model's main runs, so any that stays shuts the face, and limits the growth by assumption. A lack of deposition by the precursor alone, or a window's upper end, is therefore no sign that it's stable. In the other limit, if its carbon can also become graphite with no barrier, which may be too easy, the precursor alone first goes on depositing at 200 °C in rev-vdW-DF2.", "rev-vdW-DF2": 673.0, "r²SCAN+rVV10": 573.0, "optB88-vdW": 648.0}, {"member": "Ir(CH2CHCHCH2)Cp", "note": "No temperature can be given in RPBE. With shared crowding, 773 K. The precursor's carbon has no sink in the model's main runs, so any that stays shuts the face, and limits the growth by assumption. A lack of deposition by the precursor alone, or a window's upper end, is therefore no sign that it's stable. In the other limit, if its carbon can also become graphite with no barrier, which may be too easy, the precursor alone first goes on depositing at 475 °C in rev-vdW-DF2.", "rev-vdW-DF2": 848.0, "r²SCAN+rVV10": 873.0, "optB88-vdW": 848.0}, {"member": "Ir(EtCp)(CO)2", "note": "No temperature can be given in r²SCAN+rVV10. With shared crowding, 373 K. At 600 °C in r²SCAN+rVV10 the deposit rises in step with the precursor's dose, though the precursor alone deposits almost nothing. That run has only the shared steps, and may crowd the precursor's own O, N or Si differently, so either result may be false. As the precursor lands, a ligand already lets go of much of its hold on the metal, so its binding includes that, and its first barriers aren't those of the whole molecule. Whether a search finds such a form is partly chance, and can make similar precursors' binding differ by over 2 eV. The precursor's carbon has no sink in the model's main runs, so any that stays shuts the face, and limits the growth by assumption. A lack of deposition by the precursor alone, or a window's upper end, is therefore no sign that it's stable.", "rev-vdW-DF2": 523.0, "optB88-vdW": 473.0, "RPBE": 598.0}, {"member": "Ir(EtCp)(chd)", "note": "No temperature can be given in rev-vdW-DF2, r²SCAN+rVV10, optB88-vdW and RPBE. The precursor's carbon has no sink in the model's main runs, so any that stays shuts the face, and limits the growth by assumption. A lack of deposition by the precursor alone, or a window's upper end, is therefore no sign that it's stable. In the other limit, if its carbon can also become graphite with no barrier, which may be too easy, the precursor alone first goes on depositing at 350 °C in rev-vdW-DF2."}, {"member": "Ir(EtCp)(cod)", "note": "No temperature can be given in rev-vdW-DF2, r²SCAN+rVV10, optB88-vdW and RPBE. The precursor's carbon has no sink in the model's main runs, so any that stays shuts the face, and limits the growth by assumption. A lack of deposition by the precursor alone, or a window's upper end, is therefore no sign that it's stable. In the other limit, if its carbon can also become graphite with no barrier, which may be too easy, the precursor alone first goes on depositing at 350 °C in rev-vdW-DF2."}, {"member": "Ir(Me-amd)(CO)2", "note": "The precursor's carbon has no sink in the model's main runs, so any that stays shuts the face, and limits the growth by assumption. A lack of deposition by the precursor alone, or a window's upper end, is therefore no sign that it's stable.", "rev-vdW-DF2": 523.0, "r²SCAN+rVV10": 548.0, "optB88-vdW": 448.0, "RPBE": 473.0}, {"member": "Ir(MeCp)(chd)", "note": "No temperature can be given in rev-vdW-DF2, r²SCAN+rVV10, optB88-vdW and RPBE. The precursor's carbon has no sink in the model's main runs, so any that stays shuts the face, and limits the growth by assumption. A lack of deposition by the precursor alone, or a window's upper end, is therefore no sign that it's stable. In the other limit, if its carbon can also become graphite with no barrier, which may be too easy, the precursor alone first goes on depositing at 425 °C in rev-vdW-DF2."}, {"member": "Ir(MeCp)(cod)", "note": "No temperature can be given in rev-vdW-DF2, r²SCAN+rVV10, optB88-vdW and RPBE. The precursor's carbon has no sink in the model's main runs, so any that stays shuts the face, and limits the growth by assumption. A lack of deposition by the precursor alone, or a window's upper end, is therefore no sign that it's stable. In the other limit, if its carbon can also become graphite with no barrier, which may be too easy, the precursor alone first goes on depositing at 400 °C in rev-vdW-DF2."}, {"member": "Ir(acac)(CO)2", "note": "No temperature can be given in RPBE. The precursor's carbon has no sink in the model's main runs, so any that stays shuts the face, and limits the growth by assumption. A lack of deposition by the precursor alone, or a window's upper end, is therefore no sign that it's stable.", "rev-vdW-DF2": 573.0, "r²SCAN+rVV10": 598.0, "optB88-vdW": 573.0}, {"member": "Ir(acac)3", "note": "No temperature can be given in rev-vdW-DF2, r²SCAN+rVV10, optB88-vdW and RPBE. The precursor's carbon has no sink in the model's main runs, so any that stays shuts the face, and limits the growth by assumption. A lack of deposition by the precursor alone, or a window's upper end, is therefore no sign that it's stable."}, {"member": "Ir(cod)Cp", "note": "No temperature can be given in rev-vdW-DF2, r²SCAN+rVV10, optB88-vdW and RPBE. With shared crowding, 923 K. The precursor's carbon has no sink in the model's main runs, so any that stays shuts the face, and limits the growth by assumption. A lack of deposition by the precursor alone, or a window's upper end, is therefore no sign that it's stable. In the other limit, if its carbon can also become graphite with no barrier, which may be too easy, the precursor alone first goes on depositing at 450 °C in rev-vdW-DF2."}, {"member": "Ir(hfac)(CO)2", "note": "No temperature can be given in rev-vdW-DF2, r²SCAN+rVV10, optB88-vdW and RPBE. The precursor's carbon has no sink in the model's main runs, so any that stays shuts the face, and limits the growth by assumption. A lack of deposition by the precursor alone, or a window's upper end, is therefore no sign that it's stable. In the other limit, if its carbon can also become graphite with no barrier, which may be too easy, the precursor alone still stops up to 650 °C in rev-vdW-DF2. Other residues, or fragments that don't reach bare C, can still shut the face, so that is no sign of stability either."}, {"member": "IrCl(CO)3", "note": "The precursor's carbon has no sink in the model's main runs, so any that stays shuts the face, and limits the growth by assumption. A lack of deposition by the precursor alone, or a window's upper end, is therefore no sign that it's stable. In the other limit, if its carbon can also become graphite with no barrier, which may be too easy, the precursor alone first goes on depositing at 200 °C in rev-vdW-DF2. IrCl3 (which is assumed to be as volatile as IrI3) leaves as fast as its vapour pressure in the model allows at 525 to 600 °C in rev-vdW-DF2; 575 to 650 °C in r²SCAN+rVV10; 550 to 650 °C in optB88-vdW. That rate is an upper bound, and the pressure can be several powers of ten off, so any etching, onset or end of growth there is unsure.", "rev-vdW-DF2": 473.0, "r²SCAN+rVV10": 523.0, "optB88-vdW": 498.0, "RPBE": 498.0}, {"member": "IrCp(CO)2", "note": "No temperature can be given in rev-vdW-DF2, r²SCAN+rVV10, optB88-vdW and RPBE. As the precursor lands, a ligand already lets go of much of its hold on the metal, so its binding includes that, and its first barriers aren't those of the whole molecule. Whether a search finds such a form is partly chance, and can make similar precursors' binding differ by over 2 eV. The precursor's carbon has no sink in the model's main runs, so any that stays shuts the face, and limits the growth by assumption. A lack of deposition by the precursor alone, or a window's upper end, is therefore no sign that it's stable. In the other limit, if its carbon can also become graphite with no barrier, which may be too easy, the precursor alone first goes on depositing at 450 °C in rev-vdW-DF2."}, {"member": "IrH(CO)4", "note": "With shared crowding, 373 K. The precursor's carbon has no sink in the model's main runs, so any that stays shuts the face, and limits the growth by assumption. A lack of deposition by the precursor alone, or a window's upper end, is therefore no sign that it's stable. In the other limit, if its carbon can also become graphite with no barrier, which may be too easy, the precursor alone first goes on depositing at 75 °C in rev-vdW-DF2. Near or below the simulated amounts of O*, DFT's layers rebuild the face or react, so their saturation is unsure, and a real face may go on reacting.", "rev-vdW-DF2": 348.0, "r²SCAN+rVV10": 373.0, "optB88-vdW": 348.0, "RPBE": 348.0}, {"member": "IrH(PF3)4", "note": "None up to 923 K in rev-vdW-DF2 and RPBE.", "r²SCAN+rVV10": 373.0, "optB88-vdW": 448.0}], "agreement": {"margin": 25.0, "all methods but RPBE": {"on_each_member's_sign": {"agree": 10, "disagree": 0}, "on_each_pair's_order": {"agree": 33, "disagree": 2, "too_close_to_tell": 9}}, "all methods": {"on_each_member's_sign": {"agree": 10, "disagree": 0}, "on_each_pair's_order": {"agree": 31, "disagree": 2, "too_close_to_tell": 11}}, "rev-vdW-DF2 against optB88-vdW": {"on_each_member's_sign": {"agree": 9, "disagree": 0}, "on_each_pair's_order": {"agree": 31, "disagree": 1, "too_close_to_tell": 4}, "mean_difference": 16.7, "mean_absolute_difference_as_percent_of_the_mean_size": 4.2, "mean_absolute_difference_in_changes_between_members_as_percent_of_their_mean_size": 18.9}, "r²SCAN+rVV10 against optB88-vdW": {"on_each_member's_sign": {"agree": 9, "disagree": 0}, "on_each_pair's_order": {"agree": 27, "disagree": 1, "too_close_to_tell": 8}, "mean_difference": 13.9, "mean_absolute_difference_as_percent_of_the_mean_size": 8.9, "mean_absolute_difference_in_changes_between_members_as_percent_of_their_mean_size": 32.3}, "RPBE against optB88-vdW": {"on_each_member's_sign": {"agree": 5, "disagree": 0}, "on_each_pair's_order": {"agree": 4, "disagree": 0, "too_close_to_tell": 6}, "mean_difference": 55.0, "mean_absolute_difference_as_percent_of_the_mean_size": 13.0, "mean_absolute_difference_in_changes_between_members_as_percent_of_their_mean_size": 88.2}}}, {"quantity": "the lowest temperature at which one dose of the precursor by itself leaves a C atom a nm² in broken ligands, in K", "methods_and_checks": ["Our own mean-field simulations of thermal ALD on one face of the film, every 25 °C from 50 to 650 °C, with rate constants from plane-wave DFT: rev-vdW-DF2's structures and vibrations, and each functional's single points. The model has only the film's own surface and buries free carbon only where a quantity says so, so it can miss the decomposition that ends a real window. It assumes that by-products never return, so that an uphill cycle can run, that a dose of Si or B limits itself, and that just one layer of a compound film can react in a cycle, and mixes freely. It also assumes that H and a co-reactant's own species don't crowd the precursor's, though in DFT's layers they do. Many windows rest on that, so a note gives rev-vdW-DF2's value with shared crowding where it differs. Each cycle has its own list of steps, whose choice can change a carbon-bearing precursor's growth hundreds of times, and decide whether there is any. A full layer can jam, since a step's products need their whole size in it, which can give a false lack of growth. Growth can be very sensitive to those sizes: making one residue 7% smaller cut one cycle's a hundredfold, and giving fragments that differ only in H their own sizes, in place of one, moved some onsets by over 200 K, in several functionals alike. Growth counts as the film's where it's near its composition, the precursor doesn't go on depositing with its residues, and no one foreign solid stays favoured, with over one atom a nm² of its foreign elements on the face, through all the doses (in unlimited growth, the precursor's) of the last cycle, or of most of the last ones where they swing. One usually is after some dose, so a real film may be impure. Growth doesn't count as self-limited where a longer dose of the precursor, or of a co-reactant with Al or Zn, was found to raise the deposit steeply, to several layers. All four functionals put every checked deposition from a halide, a carbonyl or RuO4 too far uphill, by about half of its enthalpy's mean size, so a lack of growth, or etching, may be false even where they agree. This model missed our pass mark against published processes (70% of each outcome right, and temperatures within 50 K, better than guessing their median and 75% in order). So did an earlier version, whose cases guided its changes. It ran at its own doses, on flat faces, and is fitted to no case, but wasn't built blind to any. Growth counted, self-limited or not, at any temperature that the paper tried, unless one foreign solid stayed favoured. The figures are rev-vdW-DF2's. Its new cases are too few for a pass. Of 6 processes that grew the metal, it grew it in 3, but all of those are just old cases with one more dose. In 6 that grew an oxide or a nitride, it grew no metal, but nothing else either. For 7 precursors, its temperatures of decomposition were a mean 219 K from the published ones (42% of the absolute temperature; +162 K with its sign), or 120 K (23%; +40 K) if their carbon can become graphite, against 85 K for guessing their median. Many of the published ones are only upper bounds, and one is disputed. On the old cases, which are no test of the changes, it grew the metal in 19 of the 24 that did (RPBE in 4, and rev-vdW-DF2 in 2 if every adsorbate crowds every other), and wrongly in 3 of the 11 that didn't. It was off by 78 K (16%; +58 K) in 18 lowest reported temperatures of growth, against 47 K for guessing, and by 267 K (50%; +255 K) in 8 of decomposition, or 126 K (24%; +37 K) with graphite, against 86 K. Temperatures outside 50 to 650 °C count as those ends, and without graphite 9 of the 15 precursors didn't decompose below 650 °C. Most of the processes that grew the metal burn the ligands of Ru, Rh or Ir, and none confirms the model's growth from a chloride, or of a silicide or an aluminide. The model also missed our pass mark on published processes for Co, Cu, Ni, Pt, W and four nitrides, with no silicide or aluminide among them. They were listed beforehand, but the model was then changed after runs on closely related cycles, and a few weren't calculated. In rev-vdW-DF2 it grew the metal in 13 of 15 that did (7 if every adsorbate crowds every other, and 4 in RPBE), though two of those were only a Cu precursor's own decomposition. The count stayed at 13 until more of nitrogen's steps were added, which made it 14, but that came after these results had been seen, so the gain is no test. It grew the metal in just 2 of 12 more that had been set aside as poorer tests. It grew a conducting nitride in 2 of 10 that did, and only from 450 °C. Of 28 that gave an oxide, another nitride or nothing, it wrongly grew the conductor in 11 (4 with that crowding), and nothing in 14. With O₂ or O₃ as the only co-reactant, all 12 processes of Co, Cu, Ni and W really gave oxides, but it gave the metal in 7. It was off by a mean 122 K (23% of the absolute temperature; +89 K with its sign) in 11 lowest reported temperatures of growth, most of all on the nitrides, against 79 K for guessing their median. In 11 temperatures of decomposition, many only bounds and none on Cu or Ni, it was off by 264 K (51%; +264 K), or 135 K (26%; +84 K) with graphite, against 66 K. Those figures count as 650 °C the 2 that didn't grow below that, and the 7 that didn't decompose (1 with graphite)."], "members": [{"member": "Ir(C2H4)2(acac)", "note": "None up to 923 K in RPBE. Perhaps lower in rev-vdW-DF2, r²SCAN+rVV10 and optB88-vdW. The precursor's carbon has no sink in the model's main runs, so any that stays shuts the face, and limits the growth by assumption. A lack of deposition by the precursor alone, or a window's upper end, is therefore no sign that it's stable. In the other limit, if its carbon can also become graphite with no barrier, which may be too easy, the precursor alone first goes on depositing at 150 °C in rev-vdW-DF2."}, {"member": "Ir(C2H4)2Cp", "note": "None up to 923 K in RPBE. Perhaps lower in rev-vdW-DF2, r²SCAN+rVV10 and optB88-vdW. The precursor's carbon has no sink in the model's main runs, so any that stays shuts the face, and limits the growth by assumption. A lack of deposition by the precursor alone, or a window's upper end, is therefore no sign that it's stable. In the other limit, if its carbon can also become graphite with no barrier, which may be too easy, the precursor alone first goes on depositing at 400 °C in rev-vdW-DF2."}, {"member": "Ir(CH2CHCH2)(CO)3", "note": "Perhaps lower in rev-vdW-DF2, r²SCAN+rVV10 and optB88-vdW. The precursor's carbon has no sink in the model's main runs, so any that stays shuts the face, and limits the growth by assumption. A lack of deposition by the precursor alone, or a window's upper end, is therefore no sign that it's stable. In the other limit, if its carbon can also become graphite with no barrier, which may be too easy, the precursor alone first goes on depositing at 75 °C in rev-vdW-DF2.", "RPBE": 498.0}, {"member": "Ir(CH2CHCH2)3", "note": "None up to 923 K in RPBE. Perhaps lower in rev-vdW-DF2, r²SCAN+rVV10 and optB88-vdW. As the precursor lands, a ligand already lets go of much of its hold on the metal, so its binding includes that, and its first barriers aren't those of the whole molecule. Whether a search finds such a form is partly chance, and can make similar precursors' binding differ by over 2 eV. The precursor's carbon has no sink in the model's main runs, so any that stays shuts the face, and limits the growth by assumption. A lack of deposition by the precursor alone, or a window's upper end, is therefore no sign that it's stable. In the other limit, if its carbon can also become graphite with no barrier, which may be too easy, the precursor alone first goes on depositing at 200 °C in rev-vdW-DF2."}, {"member": "Ir(CH2CHCHCH2)Cp", "note": "None up to 923 K in RPBE. Perhaps lower in rev-vdW-DF2, r²SCAN+rVV10 and optB88-vdW. The precursor's carbon has no sink in the model's main runs, so any that stays shuts the face, and limits the growth by assumption. A lack of deposition by the precursor alone, or a window's upper end, is therefore no sign that it's stable. In the other limit, if its carbon can also become graphite with no barrier, which may be too easy, the precursor alone first goes on depositing at 475 °C in rev-vdW-DF2."}, {"member": "Ir(EtCp)(CO)2", "note": "Perhaps lower in rev-vdW-DF2, r²SCAN+rVV10 and optB88-vdW. At 600 °C in r²SCAN+rVV10 the deposit rises in step with the precursor's dose, though the precursor alone deposits almost nothing. That run has only the shared steps, and may crowd the precursor's own O, N or Si differently, so either result may be false. As the precursor lands, a ligand already lets go of much of its hold on the metal, so its binding includes that, and its first barriers aren't those of the whole molecule. Whether a search finds such a form is partly chance, and can make similar precursors' binding differ by over 2 eV. The precursor's carbon has no sink in the model's main runs, so any that stays shuts the face, and limits the growth by assumption. A lack of deposition by the precursor alone, or a window's upper end, is therefore no sign that it's stable.", "RPBE": 523.0}, {"member": "Ir(EtCp)(chd)", "note": "None up to 923 K in RPBE. Perhaps lower in rev-vdW-DF2, r²SCAN+rVV10 and optB88-vdW. The precursor's carbon has no sink in the model's main runs, so any that stays shuts the face, and limits the growth by assumption. A lack of deposition by the precursor alone, or a window's upper end, is therefore no sign that it's stable. In the other limit, if its carbon can also become graphite with no barrier, which may be too easy, the precursor alone first goes on depositing at 350 °C in rev-vdW-DF2."}, {"member": "Ir(EtCp)(cod)", "note": "None up to 923 K in RPBE. Perhaps lower in rev-vdW-DF2, r²SCAN+rVV10 and optB88-vdW. The precursor's carbon has no sink in the model's main runs, so any that stays shuts the face, and limits the growth by assumption. A lack of deposition by the precursor alone, or a window's upper end, is therefore no sign that it's stable. In the other limit, if its carbon can also become graphite with no barrier, which may be too easy, the precursor alone first goes on depositing at 350 °C in rev-vdW-DF2."}, {"member": "Ir(Me-amd)(CO)2", "note": "Perhaps lower in rev-vdW-DF2, r²SCAN+rVV10 and optB88-vdW. The precursor's carbon has no sink in the model's main runs, so any that stays shuts the face, and limits the growth by assumption. A lack of deposition by the precursor alone, or a window's upper end, is therefore no sign that it's stable.", "RPBE": 448.0}, {"member": "Ir(MeCp)(chd)", "note": "None up to 923 K in RPBE. Perhaps lower in rev-vdW-DF2, r²SCAN+rVV10 and optB88-vdW. The precursor's carbon has no sink in the model's main runs, so any that stays shuts the face, and limits the growth by assumption. A lack of deposition by the precursor alone, or a window's upper end, is therefore no sign that it's stable. In the other limit, if its carbon can also become graphite with no barrier, which may be too easy, the precursor alone first goes on depositing at 425 °C in rev-vdW-DF2."}, {"member": "Ir(MeCp)(cod)", "note": "None up to 923 K in RPBE. Perhaps lower in rev-vdW-DF2, r²SCAN+rVV10 and optB88-vdW. The precursor's carbon has no sink in the model's main runs, so any that stays shuts the face, and limits the growth by assumption. A lack of deposition by the precursor alone, or a window's upper end, is therefore no sign that it's stable. In the other limit, if its carbon can also become graphite with no barrier, which may be too easy, the precursor alone first goes on depositing at 400 °C in rev-vdW-DF2."}, {"member": "Ir(acac)(CO)2", "note": "None up to 923 K in RPBE. Perhaps lower in rev-vdW-DF2, r²SCAN+rVV10 and optB88-vdW. The precursor's carbon has no sink in the model's main runs, so any that stays shuts the face, and limits the growth by assumption. A lack of deposition by the precursor alone, or a window's upper end, is therefore no sign that it's stable."}, {"member": "Ir(acac)3", "note": "None up to 923 K in RPBE. Perhaps lower in rev-vdW-DF2, r²SCAN+rVV10 and optB88-vdW. The precursor's carbon has no sink in the model's main runs, so any that stays shuts the face, and limits the growth by assumption. A lack of deposition by the precursor alone, or a window's upper end, is therefore no sign that it's stable."}, {"member": "Ir(cod)Cp", "note": "None up to 923 K in RPBE. Perhaps lower in rev-vdW-DF2, r²SCAN+rVV10 and optB88-vdW. The precursor's carbon has no sink in the model's main runs, so any that stays shuts the face, and limits the growth by assumption. A lack of deposition by the precursor alone, or a window's upper end, is therefore no sign that it's stable. In the other limit, if its carbon can also become graphite with no barrier, which may be too easy, the precursor alone first goes on depositing at 450 °C in rev-vdW-DF2."}, {"member": "Ir(hfac)(CO)2", "note": "None up to 923 K in RPBE. Perhaps lower in rev-vdW-DF2, r²SCAN+rVV10 and optB88-vdW. The precursor's carbon has no sink in the model's main runs, so any that stays shuts the face, and limits the growth by assumption. A lack of deposition by the precursor alone, or a window's upper end, is therefore no sign that it's stable. In the other limit, if its carbon can also become graphite with no barrier, which may be too easy, the precursor alone still stops up to 650 °C in rev-vdW-DF2. Other residues, or fragments that don't reach bare C, can still shut the face, so that is no sign of stability either."}, {"member": "IrCl(CO)3", "note": "None up to 923 K in rev-vdW-DF2, r²SCAN+rVV10, optB88-vdW and RPBE. The precursor's carbon has no sink in the model's main runs, so any that stays shuts the face, and limits the growth by assumption. A lack of deposition by the precursor alone, or a window's upper end, is therefore no sign that it's stable. In the other limit, if its carbon can also become graphite with no barrier, which may be too easy, the precursor alone first goes on depositing at 200 °C in rev-vdW-DF2. IrCl3 (which is assumed to be as volatile as IrI3) leaves as fast as its vapour pressure in the model allows at 525 to 600 °C in rev-vdW-DF2; 575 to 650 °C in r²SCAN+rVV10; 550 to 650 °C in optB88-vdW. That rate is an upper bound, and the pressure can be several powers of ten off, so any etching, onset or end of growth there is unsure."}, {"member": "IrCp(CO)2", "note": "Perhaps lower in rev-vdW-DF2, r²SCAN+rVV10 and optB88-vdW. With shared crowding, 373 K. As the precursor lands, a ligand already lets go of much of its hold on the metal, so its binding includes that, and its first barriers aren't those of the whole molecule. Whether a search finds such a form is partly chance, and can make similar precursors' binding differ by over 2 eV. The precursor's carbon has no sink in the model's main runs, so any that stays shuts the face, and limits the growth by assumption. A lack of deposition by the precursor alone, or a window's upper end, is therefore no sign that it's stable. In the other limit, if its carbon can also become graphite with no barrier, which may be too easy, the precursor alone first goes on depositing at 450 °C in rev-vdW-DF2.", "RPBE": 598.0}, {"member": "IrH(CO)4", "note": "None up to 923 K in rev-vdW-DF2, r²SCAN+rVV10, optB88-vdW and RPBE. The precursor's carbon has no sink in the model's main runs, so any that stays shuts the face, and limits the growth by assumption. A lack of deposition by the precursor alone, or a window's upper end, is therefore no sign that it's stable. In the other limit, if its carbon can also become graphite with no barrier, which may be too easy, the precursor alone first goes on depositing at 75 °C in rev-vdW-DF2. Near or below the simulated amounts of O*, DFT's layers rebuild the face or react, so their saturation is unsure, and a real face may go on reacting."}]}, {"quantity": "the lowest temperature at which the precursor by itself goes on depositing if its carbon can also become graphite with no barrier, in K", "methods_and_checks": ["Our own mean-field simulations of thermal ALD on one face of the film, every 25 °C from 50 to 650 °C, with rate constants from plane-wave DFT: rev-vdW-DF2's structures and vibrations, and each functional's single points. The model has only the film's own surface and buries free carbon only where a quantity says so, so it can miss the decomposition that ends a real window. It assumes that by-products never return, so that an uphill cycle can run, that a dose of Si or B limits itself, and that just one layer of a compound film can react in a cycle, and mixes freely. It also assumes that H and a co-reactant's own species don't crowd the precursor's, though in DFT's layers they do. Many windows rest on that, so a note gives rev-vdW-DF2's value with shared crowding where it differs. Each cycle has its own list of steps, whose choice can change a carbon-bearing precursor's growth hundreds of times, and decide whether there is any. A full layer can jam, since a step's products need their whole size in it, which can give a false lack of growth. Growth can be very sensitive to those sizes: making one residue 7% smaller cut one cycle's a hundredfold, and giving fragments that differ only in H their own sizes, in place of one, moved some onsets by over 200 K, in several functionals alike. Growth counts as the film's where it's near its composition, the precursor doesn't go on depositing with its residues, and no one foreign solid stays favoured, with over one atom a nm² of its foreign elements on the face, through all the doses (in unlimited growth, the precursor's) of the last cycle, or of most of the last ones where they swing. One usually is after some dose, so a real film may be impure. Growth doesn't count as self-limited where a longer dose of the precursor, or of a co-reactant with Al or Zn, was found to raise the deposit steeply, to several layers. All four functionals put every checked deposition from a halide, a carbonyl or RuO4 too far uphill, by about half of its enthalpy's mean size, so a lack of growth, or etching, may be false even where they agree. This model missed our pass mark against published processes (70% of each outcome right, and temperatures within 50 K, better than guessing their median and 75% in order). So did an earlier version, whose cases guided its changes. It ran at its own doses, on flat faces, and is fitted to no case, but wasn't built blind to any. Growth counted, self-limited or not, at any temperature that the paper tried, unless one foreign solid stayed favoured. The figures are rev-vdW-DF2's. Its new cases are too few for a pass. Of 6 processes that grew the metal, it grew it in 3, but all of those are just old cases with one more dose. In 6 that grew an oxide or a nitride, it grew no metal, but nothing else either. For 7 precursors, its temperatures of decomposition were a mean 219 K from the published ones (42% of the absolute temperature; +162 K with its sign), or 120 K (23%; +40 K) if their carbon can become graphite, against 85 K for guessing their median. Many of the published ones are only upper bounds, and one is disputed. On the old cases, which are no test of the changes, it grew the metal in 19 of the 24 that did (RPBE in 4, and rev-vdW-DF2 in 2 if every adsorbate crowds every other), and wrongly in 3 of the 11 that didn't. It was off by 78 K (16%; +58 K) in 18 lowest reported temperatures of growth, against 47 K for guessing, and by 267 K (50%; +255 K) in 8 of decomposition, or 126 K (24%; +37 K) with graphite, against 86 K. Temperatures outside 50 to 650 °C count as those ends, and without graphite 9 of the 15 precursors didn't decompose below 650 °C. Most of the processes that grew the metal burn the ligands of Ru, Rh or Ir, and none confirms the model's growth from a chloride, or of a silicide or an aluminide. The model also missed our pass mark on published processes for Co, Cu, Ni, Pt, W and four nitrides, with no silicide or aluminide among them. They were listed beforehand, but the model was then changed after runs on closely related cycles, and a few weren't calculated. In rev-vdW-DF2 it grew the metal in 13 of 15 that did (7 if every adsorbate crowds every other, and 4 in RPBE), though two of those were only a Cu precursor's own decomposition. The count stayed at 13 until more of nitrogen's steps were added, which made it 14, but that came after these results had been seen, so the gain is no test. It grew the metal in just 2 of 12 more that had been set aside as poorer tests. It grew a conducting nitride in 2 of 10 that did, and only from 450 °C. Of 28 that gave an oxide, another nitride or nothing, it wrongly grew the conductor in 11 (4 with that crowding), and nothing in 14. With O₂ or O₃ as the only co-reactant, all 12 processes of Co, Cu, Ni and W really gave oxides, but it gave the metal in 7. It was off by a mean 122 K (23% of the absolute temperature; +89 K with its sign) in 11 lowest reported temperatures of growth, most of all on the nitrides, against 79 K for guessing their median. In 11 temperatures of decomposition, many only bounds and none on Cu or Ni, it was off by 264 K (51%; +264 K), or 135 K (26%; +84 K) with graphite, against 66 K. Those figures count as 650 °C the 2 that didn't grow below that, and the 7 that didn't decompose (1 with graphite)."], "members": [{"member": "Ir(C2H4)2(acac)", "note": "No temperature can be given in RPBE. With shared crowding, 448 K. The precursor's carbon has no sink in the model's main runs, so any that stays shuts the face, and limits the growth by assumption. A lack of deposition by the precursor alone, or a window's upper end, is therefore no sign that it's stable. In the other limit, if its carbon can also become graphite with no barrier, which may be too easy, the precursor alone first goes on depositing at 150 °C in rev-vdW-DF2.", "rev-vdW-DF2": 423.0, "r²SCAN+rVV10": 473.0, "optB88-vdW": 423.0}, {"member": "Ir(C2H4)2Cp", "note": "No temperature can be given in RPBE. The precursor's carbon has no sink in the model's main runs, so any that stays shuts the face, and limits the growth by assumption. A lack of deposition by the precursor alone, or a window's upper end, is therefore no sign that it's stable. In the other limit, if its carbon can also become graphite with no barrier, which may be too easy, the precursor alone first goes on depositing at 400 °C in rev-vdW-DF2.", "rev-vdW-DF2": 673.0, "r²SCAN+rVV10": 698.0, "optB88-vdW": 673.0}, {"member": "Ir(CH2CHCH2)(CO)3", "note": "With shared crowding, 373 K. The precursor's carbon has no sink in the model's main runs, so any that stays shuts the face, and limits the growth by assumption. A lack of deposition by the precursor alone, or a window's upper end, is therefore no sign that it's stable. In the other limit, if its carbon can also become graphite with no barrier, which may be too easy, the precursor alone first goes on depositing at 75 °C in rev-vdW-DF2.", "rev-vdW-DF2": 348.0, "r²SCAN+rVV10": 373.0, "optB88-vdW": 348.0, "RPBE": 473.0}, {"member": "Ir(CH2CHCH2)3", "note": "No temperature can be given in RPBE. As the precursor lands, a ligand already lets go of much of its hold on the metal, so its binding includes that, and its first barriers aren't those of the whole molecule. Whether a search finds such a form is partly chance, and can make similar precursors' binding differ by over 2 eV. The precursor's carbon has no sink in the model's main runs, so any that stays shuts the face, and limits the growth by assumption. A lack of deposition by the precursor alone, or a window's upper end, is therefore no sign that it's stable. In the other limit, if its carbon can also become graphite with no barrier, which may be too easy, the precursor alone first goes on depositing at 200 °C in rev-vdW-DF2.", "rev-vdW-DF2": 473.0, "r²SCAN+rVV10": 523.0, "optB88-vdW": 473.0}, {"member": "Ir(CH2CHCHCH2)Cp", "note": "No temperature can be given in RPBE. With shared crowding, 723 K. The precursor's carbon has no sink in the model's main runs, so any that stays shuts the face, and limits the growth by assumption. A lack of deposition by the precursor alone, or a window's upper end, is therefore no sign that it's stable. In the other limit, if its carbon can also become graphite with no barrier, which may be too easy, the precursor alone first goes on depositing at 475 °C in rev-vdW-DF2.", "rev-vdW-DF2": 748.0, "r²SCAN+rVV10": 773.0, "optB88-vdW": 748.0}, {"member": "Ir(EtCp)(CO)2", "note": "With shared crowding, 373 K. At 600 °C in r²SCAN+rVV10 the deposit rises in step with the precursor's dose, though the precursor alone deposits almost nothing. That run has only the shared steps, and may crowd the precursor's own O, N or Si differently, so either result may be false. As the precursor lands, a ligand already lets go of much of its hold on the metal, so its binding includes that, and its first barriers aren't those of the whole molecule. Whether a search finds such a form is partly chance, and can make similar precursors' binding differ by over 2 eV. The precursor's carbon has no sink in the model's main runs, so any that stays shuts the face, and limits the growth by assumption. A lack of deposition by the precursor alone, or a window's upper end, is therefore no sign that it's stable.", "rev-vdW-DF2": 498.0, "r²SCAN+rVV10": 573.0, "optB88-vdW": 473.0, "RPBE": 598.0}, {"member": "Ir(EtCp)(chd)", "note": "No temperature can be given in RPBE. The precursor's carbon has no sink in the model's main runs, so any that stays shuts the face, and limits the growth by assumption. A lack of deposition by the precursor alone, or a window's upper end, is therefore no sign that it's stable. In the other limit, if its carbon can also become graphite with no barrier, which may be too easy, the precursor alone first goes on depositing at 350 °C in rev-vdW-DF2.", "rev-vdW-DF2": 623.0, "r²SCAN+rVV10": 673.0, "optB88-vdW": 623.0}, {"member": "Ir(EtCp)(cod)", "note": "No temperature can be given in RPBE. The precursor's carbon has no sink in the model's main runs, so any that stays shuts the face, and limits the growth by assumption. A lack of deposition by the precursor alone, or a window's upper end, is therefore no sign that it's stable. In the other limit, if its carbon can also become graphite with no barrier, which may be too easy, the precursor alone first goes on depositing at 350 °C in rev-vdW-DF2.", "rev-vdW-DF2": 623.0, "r²SCAN+rVV10": 698.0, "optB88-vdW": 623.0}, {"member": "Ir(Me-amd)(CO)2", "note": "The precursor's carbon has no sink in the model's main runs, so any that stays shuts the face, and limits the growth by assumption. A lack of deposition by the precursor alone, or a window's upper end, is therefore no sign that it's stable.", "rev-vdW-DF2": 448.0, "r²SCAN+rVV10": 498.0, "optB88-vdW": 448.0, "RPBE": 473.0}, {"member": "Ir(MeCp)(chd)", "note": "No temperature can be given in RPBE. With shared crowding, 673 K. The precursor's carbon has no sink in the model's main runs, so any that stays shuts the face, and limits the growth by assumption. A lack of deposition by the precursor alone, or a window's upper end, is therefore no sign that it's stable. In the other limit, if its carbon can also become graphite with no barrier, which may be too easy, the precursor alone first goes on depositing at 425 °C in rev-vdW-DF2.", "rev-vdW-DF2": 698.0, "r²SCAN+rVV10": 748.0, "optB88-vdW": 673.0}, {"member": "Ir(MeCp)(cod)", "note": "No temperature can be given in RPBE. With shared crowding, 648 K. The precursor's carbon has no sink in the model's main runs, so any that stays shuts the face, and limits the growth by assumption. A lack of deposition by the precursor alone, or a window's upper end, is therefore no sign that it's stable. In the other limit, if its carbon can also become graphite with no barrier, which may be too easy, the precursor alone first goes on depositing at 400 °C in rev-vdW-DF2.", "rev-vdW-DF2": 673.0, "r²SCAN+rVV10": 673.0, "optB88-vdW": 773.0}, {"member": "Ir(acac)(CO)2", "note": "The precursor's carbon has no sink in the model's main runs, so any that stays shuts the face, and limits the growth by assumption. A lack of deposition by the precursor alone, or a window's upper end, is therefore no sign that it's stable.", "rev-vdW-DF2": 448.0, "r²SCAN+rVV10": 473.0, "optB88-vdW": 448.0, "RPBE": 523.0}, {"member": "Ir(acac)3", "note": "No temperature can be given in RPBE. The precursor's carbon has no sink in the model's main runs, so any that stays shuts the face, and limits the growth by assumption. A lack of deposition by the precursor alone, or a window's upper end, is therefore no sign that it's stable.", "rev-vdW-DF2": 498.0, "r²SCAN+rVV10": 548.0, "optB88-vdW": 498.0}, {"member": "Ir(cod)Cp", "note": "No temperature can be given in RPBE. With shared crowding, 698 K. The precursor's carbon has no sink in the model's main runs, so any that stays shuts the face, and limits the growth by assumption. A lack of deposition by the precursor alone, or a window's upper end, is therefore no sign that it's stable. In the other limit, if its carbon can also become graphite with no barrier, which may be too easy, the precursor alone first goes on depositing at 450 °C in rev-vdW-DF2.", "rev-vdW-DF2": 723.0, "r²SCAN+rVV10": 773.0, "optB88-vdW": 748.0}, {"member": "Ir(hfac)(CO)2", "note": "No temperature can be given in rev-vdW-DF2, r²SCAN+rVV10, optB88-vdW and RPBE. The precursor's carbon has no sink in the model's main runs, so any that stays shuts the face, and limits the growth by assumption. A lack of deposition by the precursor alone, or a window's upper end, is therefore no sign that it's stable. In the other limit, if its carbon can also become graphite with no barrier, which may be too easy, the precursor alone still stops up to 650 °C in rev-vdW-DF2. Other residues, or fragments that don't reach bare C, can still shut the face, so that is no sign of stability either."}, {"member": "IrCl(CO)3", "note": "The precursor's carbon has no sink in the model's main runs, so any that stays shuts the face, and limits the growth by assumption. A lack of deposition by the precursor alone, or a window's upper end, is therefore no sign that it's stable. In the other limit, if its carbon can also become graphite with no barrier, which may be too easy, the precursor alone first goes on depositing at 200 °C in rev-vdW-DF2. IrCl3 (which is assumed to be as volatile as IrI3) leaves as fast as its vapour pressure in the model allows at 525 to 600 °C in rev-vdW-DF2; 575 to 650 °C in r²SCAN+rVV10; 550 to 650 °C in optB88-vdW. That rate is an upper bound, and the pressure can be several powers of ten off, so any etching, onset or end of growth there is unsure.", "rev-vdW-DF2": 473.0, "r²SCAN+rVV10": 523.0, "optB88-vdW": 498.0, "RPBE": 498.0}, {"member": "IrCp(CO)2", "note": "As the precursor lands, a ligand already lets go of much of its hold on the metal, so its binding includes that, and its first barriers aren't those of the whole molecule. Whether a search finds such a form is partly chance, and can make similar precursors' binding differ by over 2 eV. The precursor's carbon has no sink in the model's main runs, so any that stays shuts the face, and limits the growth by assumption. A lack of deposition by the precursor alone, or a window's upper end, is therefore no sign that it's stable. In the other limit, if its carbon can also become graphite with no barrier, which may be too easy, the precursor alone first goes on depositing at 450 °C in rev-vdW-DF2.", "rev-vdW-DF2": 723.0, "r²SCAN+rVV10": 748.0, "optB88-vdW": 723.0, "RPBE": 673.0}, {"member": "IrH(CO)4", "note": "With shared crowding, 373 K. The precursor's carbon has no sink in the model's main runs, so any that stays shuts the face, and limits the growth by assumption. A lack of deposition by the precursor alone, or a window's upper end, is therefore no sign that it's stable. In the other limit, if its carbon can also become graphite with no barrier, which may be too easy, the precursor alone first goes on depositing at 75 °C in rev-vdW-DF2. Near or below the simulated amounts of O*, DFT's layers rebuild the face or react, so their saturation is unsure, and a real face may go on reacting.", "rev-vdW-DF2": 348.0, "r²SCAN+rVV10": 373.0, "optB88-vdW": 348.0, "RPBE": 348.0}], "agreement": {"margin": 25.0, "all methods but RPBE": {"on_each_member's_sign": {"agree": 17, "disagree": 0}, "on_each_pair's_order": {"agree": 103, "disagree": 2, "too_close_to_tell": 31}}, "all methods": {"on_each_member's_sign": {"agree": 17, "disagree": 0}, "on_each_pair's_order": {"agree": 101, "disagree": 2, "too_close_to_tell": 33}}, "r²SCAN+rVV10 against rev-vdW-DF2": {"on_each_member's_sign": {"agree": 17, "disagree": 0}, "on_each_pair's_order": {"agree": 108, "disagree": 0, "too_close_to_tell": 28}, "mean_difference": 41.2, "mean_absolute_difference_as_percent_of_the_mean_size": 7.4, "mean_absolute_difference_in_changes_between_members_as_percent_of_their_mean_size": 13.4}, "optB88-vdW against rev-vdW-DF2": {"on_each_member's_sign": {"agree": 17, "disagree": 0}, "on_each_pair's_order": {"agree": 108, "disagree": 1, "too_close_to_tell": 27}, "mean_difference": 5.88, "mean_absolute_difference_as_percent_of_the_mean_size": 2.1, "mean_absolute_difference_in_changes_between_members_as_percent_of_their_mean_size": 13.9}, "RPBE against rev-vdW-DF2": {"on_each_member's_sign": {"agree": 7, "disagree": 0}, "on_each_pair's_order": {"agree": 14, "disagree": 0, "too_close_to_tell": 7}, "mean_difference": 42.9, "mean_absolute_difference_as_percent_of_the_mean_size": 12.2, "mean_absolute_difference_in_changes_between_members_as_percent_of_their_mean_size": 53.4}}}, {"quantity": "the width of the film's window of self-limited growth up to 400 °C, in K (25 for each temperature in it)", "methods_and_checks": ["Our own mean-field simulations of thermal ALD on one face of the film, every 25 °C from 50 to 650 °C, with rate constants from plane-wave DFT: rev-vdW-DF2's structures and vibrations, and each functional's single points. The model has only the film's own surface and buries free carbon only where a quantity says so, so it can miss the decomposition that ends a real window. It assumes that by-products never return, so that an uphill cycle can run, that a dose of Si or B limits itself, and that just one layer of a compound film can react in a cycle, and mixes freely. It also assumes that H and a co-reactant's own species don't crowd the precursor's, though in DFT's layers they do. Many windows rest on that, so a note gives rev-vdW-DF2's value with shared crowding where it differs. Each cycle has its own list of steps, whose choice can change a carbon-bearing precursor's growth hundreds of times, and decide whether there is any. A full layer can jam, since a step's products need their whole size in it, which can give a false lack of growth. Growth can be very sensitive to those sizes: making one residue 7% smaller cut one cycle's a hundredfold, and giving fragments that differ only in H their own sizes, in place of one, moved some onsets by over 200 K, in several functionals alike. Growth counts as the film's where it's near its composition, the precursor doesn't go on depositing with its residues, and no one foreign solid stays favoured, with over one atom a nm² of its foreign elements on the face, through all the doses (in unlimited growth, the precursor's) of the last cycle, or of most of the last ones where they swing. One usually is after some dose, so a real film may be impure. Growth doesn't count as self-limited where a longer dose of the precursor, or of a co-reactant with Al or Zn, was found to raise the deposit steeply, to several layers. All four functionals put every checked deposition from a halide, a carbonyl or RuO4 too far uphill, by about half of its enthalpy's mean size, so a lack of growth, or etching, may be false even where they agree. This model missed our pass mark against published processes (70% of each outcome right, and temperatures within 50 K, better than guessing their median and 75% in order). So did an earlier version, whose cases guided its changes. It ran at its own doses, on flat faces, and is fitted to no case, but wasn't built blind to any. Growth counted, self-limited or not, at any temperature that the paper tried, unless one foreign solid stayed favoured. The figures are rev-vdW-DF2's. Its new cases are too few for a pass. Of 6 processes that grew the metal, it grew it in 3, but all of those are just old cases with one more dose. In 6 that grew an oxide or a nitride, it grew no metal, but nothing else either. For 7 precursors, its temperatures of decomposition were a mean 219 K from the published ones (42% of the absolute temperature; +162 K with its sign), or 120 K (23%; +40 K) if their carbon can become graphite, against 85 K for guessing their median. Many of the published ones are only upper bounds, and one is disputed. On the old cases, which are no test of the changes, it grew the metal in 19 of the 24 that did (RPBE in 4, and rev-vdW-DF2 in 2 if every adsorbate crowds every other), and wrongly in 3 of the 11 that didn't. It was off by 78 K (16%; +58 K) in 18 lowest reported temperatures of growth, against 47 K for guessing, and by 267 K (50%; +255 K) in 8 of decomposition, or 126 K (24%; +37 K) with graphite, against 86 K. Temperatures outside 50 to 650 °C count as those ends, and without graphite 9 of the 15 precursors didn't decompose below 650 °C. Most of the processes that grew the metal burn the ligands of Ru, Rh or Ir, and none confirms the model's growth from a chloride, or of a silicide or an aluminide. The model also missed our pass mark on published processes for Co, Cu, Ni, Pt, W and four nitrides, with no silicide or aluminide among them. They were listed beforehand, but the model was then changed after runs on closely related cycles, and a few weren't calculated. In rev-vdW-DF2 it grew the metal in 13 of 15 that did (7 if every adsorbate crowds every other, and 4 in RPBE), though two of those were only a Cu precursor's own decomposition. The count stayed at 13 until more of nitrogen's steps were added, which made it 14, but that came after these results had been seen, so the gain is no test. It grew the metal in just 2 of 12 more that had been set aside as poorer tests. It grew a conducting nitride in 2 of 10 that did, and only from 450 °C. Of 28 that gave an oxide, another nitride or nothing, it wrongly grew the conductor in 11 (4 with that crowding), and nothing in 14. With O₂ or O₃ as the only co-reactant, all 12 processes of Co, Cu, Ni and W really gave oxides, but it gave the metal in 7. It was off by a mean 122 K (23% of the absolute temperature; +89 K with its sign) in 11 lowest reported temperatures of growth, most of all on the nitrides, against 79 K for guessing their median. In 11 temperatures of decomposition, many only bounds and none on Cu or Ni, it was off by 264 K (51%; +264 K), or 135 K (26%; +84 K) with graphite, against 66 K. Those figures count as 650 °C the 2 that didn't grow below that, and the 7 that didn't decompose (1 with graphite)."], "members": [{"member": "Ir(C2H4)2(acac)", "note": "With shared crowding, 150 K. The precursor's own deposition leaves 50 K of rev-vdW-DF2's window if its carbon can also become graphite with no barrier. At 250 °C rev-vdW-DF2 favours solid C after Ir(C2H4)2(acac), by 1.03 eV an atom; and IrO2 after O3, by 1.05 eV an atom. The model keeps such atoms on top, for another dose to remove, so a real film may be less pure, or that solid. The precursor's carbon has no sink in the model's main runs, so any that stays shuts the face, and limits the growth by assumption. A lack of deposition by the precursor alone, or a window's upper end, is therefore no sign that it's stable. In the other limit, if its carbon can also become graphite with no barrier, which may be too easy, the precursor alone first goes on depositing at 150 °C in rev-vdW-DF2. IrO2 or IrO3 leaves as fast as its vapour pressure in the model allows at 325 to 350 and 425 to 650 °C in rev-vdW-DF2; 500 to 650 °C in r²SCAN+rVV10; 325 to 650 °C in optB88-vdW. That rate is an upper bound, and the pressure can be several powers of ten off, so any etching, onset or end of growth there is unsure. Up to 400 °C the film is etched as IrO3 in only some functionals (400 °C in rev-vdW-DF2; 50 to 400 °C in RPBE), so that may be their error. At 50 °C that gas's vapour pressure is about 1e-21 Pa in rev-vdW-DF2, 1e-30 Pa in r²SCAN+rVV10, 1e-22 Pa in optB88-vdW and 1e2 Pa in RPBE.", "r²SCAN+rVV10": 300.0, "RPBE": 0.0}, {"member": "Ir(C2H4)2Cp", "note": "With shared crowding, 125 K. At 300 °C rev-vdW-DF2 favours solid C after Ir(C2H4)2Cp, by 0.79 eV an atom; and IrO2 after O3, by 0.99 eV an atom. The model keeps such atoms on top, for another dose to remove, so a real film may be less pure, or that solid. The precursor's carbon has no sink in the model's main runs, so any that stays shuts the face, and limits the growth by assumption. A lack of deposition by the precursor alone, or a window's upper end, is therefore no sign that it's stable. In the other limit, if its carbon can also become graphite with no barrier, which may be too easy, the precursor alone first goes on depositing at 400 °C in rev-vdW-DF2. IrO2 or IrO3 leaves as fast as its vapour pressure in the model allows at 325 to 350 and 425 to 650 °C in rev-vdW-DF2; 500 to 650 °C in r²SCAN+rVV10; 325 to 650 °C in optB88-vdW. That rate is an upper bound, and the pressure can be several powers of ten off, so any etching, onset or end of growth there is unsure. Up to 400 °C the film is etched as IrO3 in only some functionals (50 to 400 °C in RPBE), so that may be their error. At 50 °C that gas's vapour pressure is about 1e-21 Pa in rev-vdW-DF2, 1e-30 Pa in r²SCAN+rVV10, 1e-22 Pa in optB88-vdW and 1e2 Pa in RPBE.", "rev-vdW-DF2": 200.0, "RPBE": 0.0}, {"member": "Ir(CH2CHCH2)(CO)3", "note": "With shared crowding, 0 K. The precursor's own deposition leaves 50 K of rev-vdW-DF2's window if its carbon can also become graphite with no barrier. The model keeps such atoms on top, for another dose to remove, so a real film may be less pure, or that solid. The precursor's carbon has no sink in the model's main runs, so any that stays shuts the face, and limits the growth by assumption. A lack of deposition by the precursor alone, or a window's upper end, is therefore no sign that it's stable. In the other limit, if its carbon can also become graphite with no barrier, which may be too easy, the precursor alone first goes on depositing at 75 °C in rev-vdW-DF2. IrO2 or IrO3 leaves as fast as its vapour pressure in the model allows at 325 to 350 and 425 to 650 °C in rev-vdW-DF2; 500 to 650 °C in r²SCAN+rVV10; 325 to 650 °C in optB88-vdW. That rate is an upper bound, and the pressure can be several powers of ten off, so any etching, onset or end of growth there is unsure. Only thresholds tell the two apart, so it may still rise in step with the dose. At 125 °C in RPBE the cycles don't settle, but swing, and their mean is given. Such swings need the model's uniform layer, and may not be real. Up to 400 °C the film is etched as IrO3 in only some functionals (75 to 400 °C in RPBE), so that may be their error. At 75 °C that gas's vapour pressure is about 1e-19 Pa in rev-vdW-DF2, 1e-27 Pa in r²SCAN+rVV10, 1e-20 Pa in optB88-vdW and 1e2 Pa in RPBE.", "RPBE": 25.0}, {"member": "Ir(CH2CHCH2)3", "note": "The precursor's own deposition leaves 75 K of rev-vdW-DF2's window if its carbon can also become graphite with no barrier. At 250 °C rev-vdW-DF2 favours solid C after Ir(CH2CHCH2)3, by 1.07 eV an atom; and IrO2 after O3, by 1.05 eV an atom. The model keeps such atoms on top, for another dose to remove, so a real film may be less pure, or that solid. As the precursor lands, a ligand already lets go of much of its hold on the metal, so its binding includes that, and its first barriers aren't those of the whole molecule. Whether a search finds such a form is partly chance, and can make similar precursors' binding differ by over 2 eV. The precursor's carbon has no sink in the model's main runs, so any that stays shuts the face, and limits the growth by assumption. A lack of deposition by the precursor alone, or a window's upper end, is therefore no sign that it's stable. In the other limit, if its carbon can also become graphite with no barrier, which may be too easy, the precursor alone first goes on depositing at 200 °C in rev-vdW-DF2. IrO2 or IrO3 leaves as fast as its vapour pressure in the model allows at 325 to 350 and 425 to 650 °C in rev-vdW-DF2; 500 to 650 °C in r²SCAN+rVV10; 325 to 650 °C in optB88-vdW. That rate is an upper bound, and the pressure can be several powers of ten off, so any etching, onset or end of growth there is unsure. Up to 400 °C the film is etched as IrO3 in only some functionals (400 °C in rev-vdW-DF2; 400 °C in optB88-vdW; 50 to 400 °C in RPBE), so that may be their error. At 50 °C that gas's vapour pressure is about 1e-21 Pa in rev-vdW-DF2, 1e-30 Pa in r²SCAN+rVV10, 1e-22 Pa in optB88-vdW and 1e2 Pa in RPBE.", "optB88-vdW": 250.0, "RPBE": 0.0}, {"member": "Ir(CH2CHCHCH2)Cp", "note": "With shared crowding, 75 K. The model keeps such atoms on top, for another dose to remove, so a real film may be less pure, or that solid. The precursor's carbon has no sink in the model's main runs, so any that stays shuts the face, and limits the growth by assumption. A lack of deposition by the precursor alone, or a window's upper end, is therefore no sign that it's stable. In the other limit, if its carbon can also become graphite with no barrier, which may be too easy, the precursor alone first goes on depositing at 475 °C in rev-vdW-DF2. IrO2 or IrO3 leaves as fast as its vapour pressure in the model allows at 325 to 350 and 425 to 650 °C in rev-vdW-DF2; 500 to 650 °C in r²SCAN+rVV10; 325 to 650 °C in optB88-vdW. That rate is an upper bound, and the pressure can be several powers of ten off, so any etching, onset or end of growth there is unsure. At 50 and 150 °C in r²SCAN+rVV10 the cycles don't settle, but swing, and their mean is given. Such swings need the model's uniform layer, and may not be real. Up to 400 °C the film is etched as IrO3 in only some functionals (400 °C in optB88-vdW; 50 to 400 °C in RPBE), so that may be their error. At 50 °C that gas's vapour pressure is about 1e-21 Pa in rev-vdW-DF2, 1e-30 Pa in r²SCAN+rVV10, 1e-22 Pa in optB88-vdW and 1e2 Pa in RPBE.", "RPBE": 0.0}, {"member": "Ir(EtCp)(CO)2", "note": "With shared crowding, 25 K. The precursor's own deposition leaves 25 K of rev-vdW-DF2's window if its carbon can also become graphite with no barrier. At 350 °C rev-vdW-DF2 favours solid C after Ir(EtCp)(CO)2, by 1.00 eV an atom; and IrO2 after O3, by 0.95 eV an atom. The model keeps such atoms on top, for another dose to remove, so a real film may be less pure, or that solid. At 600 °C in r²SCAN+rVV10 the deposit rises in step with the precursor's dose, though the precursor alone deposits almost nothing. That run has only the shared steps, and may crowd the precursor's own O, N or Si differently, so either result may be false. As the precursor lands, a ligand already lets go of much of its hold on the metal, so its binding includes that, and its first barriers aren't those of the whole molecule. Whether a search finds such a form is partly chance, and can make similar precursors' binding differ by over 2 eV. The precursor's carbon has no sink in the model's main runs, so any that stays shuts the face, and limits the growth by assumption. A lack of deposition by the precursor alone, or a window's upper end, is therefore no sign that it's stable. IrO2 or IrO3 leaves as fast as its vapour pressure in the model allows at 325 to 350 and 425 to 650 °C in rev-vdW-DF2; 500 to 650 °C in r²SCAN+rVV10; 350 to 650 °C in optB88-vdW. That rate is an upper bound, and the pressure can be several powers of ten off, so any etching, onset or end of growth there is unsure. At 300 °C in r²SCAN+rVV10 the cycles don't settle, but swing, and their mean is given. Such swings need the model's uniform layer, and may not be real. Up to 400 °C the film is etched as IrO3 in only some functionals (50 to 400 °C in RPBE), so that may be their error. At 50 °C that gas's vapour pressure is about 1e-21 Pa in rev-vdW-DF2, 1e-30 Pa in r²SCAN+rVV10, 1e-22 Pa in optB88-vdW and 1e2 Pa in RPBE.", "r²SCAN+rVV10": 125.0, "optB88-vdW": 0.0, "RPBE": 0.0}, {"member": "Ir(EtCp)(chd)", "note": "With shared crowding, 0 K. At 325 °C rev-vdW-DF2 favours solid C after Ir(EtCp)(chd), by 0.67 eV an atom; and IrO2 after O3, by 0.97 eV an atom. The model keeps such atoms on top, for another dose to remove, so a real film may be less pure, or that solid. The precursor's carbon has no sink in the model's main runs, so any that stays shuts the face, and limits the growth by assumption. A lack of deposition by the precursor alone, or a window's upper end, is therefore no sign that it's stable. In the other limit, if its carbon can also become graphite with no barrier, which may be too easy, the precursor alone first goes on depositing at 350 °C in rev-vdW-DF2. IrO2 or IrO3 leaves as fast as its vapour pressure in the model allows at 325 to 350 and 425 to 650 °C in rev-vdW-DF2; 500 to 650 °C in r²SCAN+rVV10; 325 to 650 °C in optB88-vdW. That rate is an upper bound, and the pressure can be several powers of ten off, so any etching, onset or end of growth there is unsure. Up to 400 °C the film is etched as IrO3 in only some functionals (400 °C in rev-vdW-DF2; 400 °C in optB88-vdW; 50 to 400 °C in RPBE), so that may be their error. At 50 °C that gas's vapour pressure is about 1e-21 Pa in rev-vdW-DF2, 1e-30 Pa in r²SCAN+rVV10, 1e-22 Pa in optB88-vdW and 1e2 Pa in RPBE.", "rev-vdW-DF2": 150.0, "r²SCAN+rVV10": 200.0, "RPBE": 0.0}, {"member": "Ir(EtCp)(cod)", "note": "With shared crowding, 0 K. The precursor's own deposition leaves 50 K of rev-vdW-DF2's window if its carbon can also become graphite with no barrier. At 350 °C rev-vdW-DF2 favours solid C after Ir(EtCp)(cod), by 0.72 eV an atom; and IrO2 after O3, by 0.95 eV an atom. The model keeps such atoms on top, for another dose to remove, so a real film may be less pure, or that solid. The precursor's carbon has no sink in the model's main runs, so any that stays shuts the face, and limits the growth by assumption. A lack of deposition by the precursor alone, or a window's upper end, is therefore no sign that it's stable. In the other limit, if its carbon can also become graphite with no barrier, which may be too easy, the precursor alone first goes on depositing at 350 °C in rev-vdW-DF2. IrO2 or IrO3 leaves as fast as its vapour pressure in the model allows at 325 to 350 and 425 to 650 °C in rev-vdW-DF2; 500 to 650 °C in r²SCAN+rVV10; 350 to 650 °C in optB88-vdW. That rate is an upper bound, and the pressure can be several powers of ten off, so any etching, onset or end of growth there is unsure. Such swings need the model's uniform layer, and may not be real. Up to 400 °C the film is etched as IrO3 in only some functionals (400 °C in rev-vdW-DF2; 400 °C in optB88-vdW; 50 to 400 °C in RPBE), so that may be their error. At 50 °C that gas's vapour pressure is about 1e-21 Pa in rev-vdW-DF2, 1e-30 Pa in r²SCAN+rVV10, 1e-22 Pa in optB88-vdW and 1e2 Pa in RPBE.", "optB88-vdW": 125.0, "RPBE": 0.0}, {"member": "Ir(Me-amd)(CO)2", "note": "With shared crowding, 25 K. The precursor's own deposition leaves 50 K of rev-vdW-DF2's window if its carbon can also become graphite with no barrier. The model keeps such atoms on top, for another dose to remove, so a real film may be less pure, or that solid. The precursor's carbon has no sink in the model's main runs, so any that stays shuts the face, and limits the growth by assumption. A lack of deposition by the precursor alone, or a window's upper end, is therefore no sign that it's stable. IrO2 or IrO3 leaves as fast as its vapour pressure in the model allows at 325 to 350 and 425 to 650 °C in rev-vdW-DF2; 500 to 650 °C in r²SCAN+rVV10; 325 to 650 °C in optB88-vdW. That rate is an upper bound, and the pressure can be several powers of ten off, so any etching, onset or end of growth there is unsure. At 125 °C in r²SCAN+rVV10 the cycles don't settle, but swing, and their mean is given. Such swings need the model's uniform layer, and may not be real. Up to 400 °C the film is etched as IrO3 in only some functionals (50 to 400 °C in RPBE), so that may be their error. At 50 °C that gas's vapour pressure is about 1e-21 Pa in rev-vdW-DF2, 1e-30 Pa in r²SCAN+rVV10, 1e-22 Pa in optB88-vdW and 1e2 Pa in RPBE.", "RPBE": 0.0}, {"member": "Ir(MeCp)(chd)", "note": "At 250 °C rev-vdW-DF2 favours solid C after Ir(MeCp)(chd), by 0.65 eV an atom; and IrO2 after O3, by 1.05 eV an atom. The model keeps such atoms on top, for another dose to remove, so a real film may be less pure, or that solid. The precursor's carbon has no sink in the model's main runs, so any that stays shuts the face, and limits the growth by assumption. A lack of deposition by the precursor alone, or a window's upper end, is therefore no sign that it's stable. In the other limit, if its carbon can also become graphite with no barrier, which may be too easy, the precursor alone first goes on depositing at 425 °C in rev-vdW-DF2. IrO2 or IrO3 leaves as fast as its vapour pressure in the model allows at 325 to 350 and 425 to 650 °C in rev-vdW-DF2; 500 to 650 °C in r²SCAN+rVV10; 325 to 650 °C in optB88-vdW. That rate is an upper bound, and the pressure can be several powers of ten off, so any etching, onset or end of growth there is unsure. Up to 400 °C the film is etched as IrO3 in only some functionals (400 °C in rev-vdW-DF2; 50 to 400 °C in RPBE), so that may be their error. At 50 °C that gas's vapour pressure is about 1e-21 Pa in rev-vdW-DF2, 1e-30 Pa in r²SCAN+rVV10, 1e-22 Pa in optB88-vdW and 1e2 Pa in RPBE.", "rev-vdW-DF2": 300.0, "r²SCAN+rVV10": 350.0, "optB88-vdW": 300.0, "RPBE": 0.0}, {"member": "Ir(MeCp)(cod)", "note": "With shared crowding, 0 K. At 325 °C rev-vdW-DF2 favours solid C after Ir(MeCp)(cod), by 0.84 eV an atom; and IrO2 after O3, by 0.97 eV an atom. The model keeps such atoms on top, for another dose to remove, so a real film may be less pure, or that solid. The precursor's carbon has no sink in the model's main runs, so any that stays shuts the face, and limits the growth by assumption. A lack of deposition by the precursor alone, or a window's upper end, is therefore no sign that it's stable. In the other limit, if its carbon can also become graphite with no barrier, which may be too easy, the precursor alone first goes on depositing at 400 °C in rev-vdW-DF2. IrO2 or IrO3 leaves as fast as its vapour pressure in the model allows at 325 to 350 and 425 to 650 °C in rev-vdW-DF2; 500 to 650 °C in r²SCAN+rVV10; 325 to 650 °C in optB88-vdW. That rate is an upper bound, and the pressure can be several powers of ten off, so any etching, onset or end of growth there is unsure. Up to 400 °C the film is etched as IrO3 in only some functionals (400 °C in rev-vdW-DF2; 400 °C in optB88-vdW; 50 to 400 °C in RPBE), so that may be their error. At 50 °C that gas's vapour pressure is about 1e-21 Pa in rev-vdW-DF2, 1e-30 Pa in r²SCAN+rVV10, 1e-22 Pa in optB88-vdW and 1e2 Pa in RPBE.", "rev-vdW-DF2": 125.0, "r²SCAN+rVV10": 150.0, "optB88-vdW": 125.0, "RPBE": 0.0}, {"member": "Ir(acac)(CO)2", "note": "The precursor's own deposition leaves 75 K of rev-vdW-DF2's window if its carbon can also become graphite with no barrier. The model keeps such atoms on top, for another dose to remove, so a real film may be less pure, or that solid. The precursor's carbon has no sink in the model's main runs, so any that stays shuts the face, and limits the growth by assumption. A lack of deposition by the precursor alone, or a window's upper end, is therefore no sign that it's stable. IrO2 or IrO3 leaves as fast as its vapour pressure in the model allows at 325 to 350 and 425 to 650 °C in rev-vdW-DF2; 500 to 650 °C in r²SCAN+rVV10; 325 to 650 °C in optB88-vdW. That rate is an upper bound, and the pressure can be several powers of ten off, so any etching, onset or end of growth there is unsure. Up to 400 °C the film is etched as IrO3 in only some functionals (50 to 400 °C in RPBE), so that may be their error. At 50 °C that gas's vapour pressure is about 1e-21 Pa in rev-vdW-DF2, 1e-30 Pa in r²SCAN+rVV10, 1e-22 Pa in optB88-vdW and 1e2 Pa in RPBE.", "rev-vdW-DF2": 200.0, "optB88-vdW": 200.0, "RPBE": 0.0}, {"member": "Ir(acac)3", "note": "At 250 °C rev-vdW-DF2 favours solid C after Ir(acac)3, by 0.86 eV an atom; and IrO2 after O3, by 1.05 eV an atom. The model keeps such atoms on top, for another dose to remove, so a real film may be less pure, or that solid. The precursor's carbon has no sink in the model's main runs, so any that stays shuts the face, and limits the growth by assumption. A lack of deposition by the precursor alone, or a window's upper end, is therefore no sign that it's stable. IrO2 or IrO3 leaves as fast as its vapour pressure in the model allows at 325 to 350 and 425 to 650 °C in rev-vdW-DF2; 500 to 650 °C in r²SCAN+rVV10; 325 to 650 °C in optB88-vdW. That rate is an upper bound, and the pressure can be several powers of ten off, so any etching, onset or end of growth there is unsure. Up to 400 °C the film is etched as IrO3 in only some functionals (400 °C in rev-vdW-DF2; 400 °C in optB88-vdW; 50 to 400 °C in RPBE), so that may be their error. At 50 °C that gas's vapour pressure is about 1e-21 Pa in rev-vdW-DF2, 1e-30 Pa in r²SCAN+rVV10, 1e-22 Pa in optB88-vdW and 1e2 Pa in RPBE.", "r²SCAN+rVV10": 300.0, "optB88-vdW": 200.0, "RPBE": 0.0}, {"member": "Ir(cod)Cp", "note": "With shared crowding, 25 K. At 350 °C rev-vdW-DF2 favours solid C after Ir(cod)Cp, by 0.85 eV an atom; and IrO2 after O3, by 0.95 eV an atom. The model keeps such atoms on top, for another dose to remove, so a real film may be less pure, or that solid. The precursor's carbon has no sink in the model's main runs, so any that stays shuts the face, and limits the growth by assumption. A lack of deposition by the precursor alone, or a window's upper end, is therefore no sign that it's stable. In the other limit, if its carbon can also become graphite with no barrier, which may be too easy, the precursor alone first goes on depositing at 450 °C in rev-vdW-DF2. IrO2 or IrO3 leaves as fast as its vapour pressure in the model allows at 325 to 350 and 425 to 650 °C in rev-vdW-DF2; 500 to 650 °C in r²SCAN+rVV10; 325 to 650 °C in optB88-vdW. That rate is an upper bound, and the pressure can be several powers of ten off, so any etching, onset or end of growth there is unsure. Up to 400 °C the film is etched as IrO3 in only some functionals (400 °C in rev-vdW-DF2; 400 °C in optB88-vdW; 50 to 400 °C in RPBE), so that may be their error. At 50 °C that gas's vapour pressure is about 1e-21 Pa in rev-vdW-DF2, 1e-30 Pa in r²SCAN+rVV10, 1e-22 Pa in optB88-vdW and 1e2 Pa in RPBE.", "optB88-vdW": 125.0, "RPBE": 0.0}, {"member": "Ir(hfac)(CO)2", "note": "With shared crowding, 75 K. The model keeps such atoms on top, for another dose to remove, so a real film may be less pure, or that solid. The precursor's carbon has no sink in the model's main runs, so any that stays shuts the face, and limits the growth by assumption. A lack of deposition by the precursor alone, or a window's upper end, is therefore no sign that it's stable. In the other limit, if its carbon can also become graphite with no barrier, which may be too easy, the precursor alone still stops up to 650 °C in rev-vdW-DF2. Other residues, or fragments that don't reach bare C, can still shut the face, so that is no sign of stability either. IrO2 or IrO3 leaves as fast as its vapour pressure in the model allows at 325 to 350 and 400 to 650 °C in rev-vdW-DF2; 500 to 650 °C in r²SCAN+rVV10; 325 to 650 °C in optB88-vdW. That rate is an upper bound, and the pressure can be several powers of ten off, so any etching, onset or end of growth there is unsure. Up to 400 °C the film is etched as IrO3 in only some functionals (50 to 400 °C in RPBE), so that may be their error. At 50 °C that gas's vapour pressure is about 1e-21 Pa in rev-vdW-DF2, 1e-30 Pa in r²SCAN+rVV10, 1e-22 Pa in optB88-vdW and 1e2 Pa in RPBE.", "r²SCAN+rVV10": 250.0, "RPBE": 0.0}, {"member": "IrCl(CO)3", "note": "The model keeps such atoms on top, for another dose to remove, so a real film may be less pure, or that solid. The precursor's carbon has no sink in the model's main runs, so any that stays shuts the face, and limits the growth by assumption. A lack of deposition by the precursor alone, or a window's upper end, is therefore no sign that it's stable. In the other limit, if its carbon can also become graphite with no barrier, which may be too easy, the precursor alone first goes on depositing at 200 °C in rev-vdW-DF2. IrCl3 (which is assumed to be as volatile as IrI3) or IrO2 or IrO3 leaves as fast as its vapour pressure in the model allows at 325 to 350 and 425 to 650 °C in rev-vdW-DF2; 500 to 650 °C in r²SCAN+rVV10; 325 to 650 °C in optB88-vdW. That rate is an upper bound, and the pressure can be several powers of ten off, so any etching, onset or end of growth there is unsure.", "rev-vdW-DF2": 150.0, "RPBE": 0.0}, {"member": "IrCp(CO)2", "note": "With shared crowding, 200 K. The model keeps such atoms on top, for another dose to remove, so a real film may be less pure, or that solid. As the precursor lands, a ligand already lets go of much of its hold on the metal, so its binding includes that, and its first barriers aren't those of the whole molecule. Whether a search finds such a form is partly chance, and can make similar precursors' binding differ by over 2 eV. The precursor's carbon has no sink in the model's main runs, so any that stays shuts the face, and limits the growth by assumption. A lack of deposition by the precursor alone, or a window's upper end, is therefore no sign that it's stable. In the other limit, if its carbon can also become graphite with no barrier, which may be too easy, the precursor alone first goes on depositing at 450 °C in rev-vdW-DF2. IrO2 or IrO3 leaves as fast as its vapour pressure in the model allows at 325 to 350 and 425 to 650 °C in rev-vdW-DF2; 500 to 650 °C in r²SCAN+rVV10; 325 to 650 °C in optB88-vdW. That rate is an upper bound, and the pressure can be several powers of ten off, so any etching, onset or end of growth there is unsure. At 150 °C in rev-vdW-DF2; 150 °C in optB88-vdW the cycles don't settle, but swing, and their mean is given. Such swings need the model's uniform layer, and may not be real. Up to 400 °C the film is etched as IrO3 in only some functionals (50 to 400 °C in RPBE), so that may be their error. At 50 °C that gas's vapour pressure is about 1e-21 Pa in rev-vdW-DF2, 1e-30 Pa in r²SCAN+rVV10, 1e-22 Pa in optB88-vdW and 1e2 Pa in RPBE.", "r²SCAN+rVV10": 375.0, "RPBE": 0.0}, {"member": "IrH(CO)4", "note": "At 75 °C rev-vdW-DF2 favours solid IrO2 after O3, by 1.26 eV an atom. The model keeps such atoms on top, for another dose to remove, so a real film may be less pure, or that solid. The precursor's carbon has no sink in the model's main runs, so any that stays shuts the face, and limits the growth by assumption. A lack of deposition by the precursor alone, or a window's upper end, is therefore no sign that it's stable. In the other limit, if its carbon can also become graphite with no barrier, which may be too easy, the precursor alone first goes on depositing at 75 °C in rev-vdW-DF2. IrO2 or IrO3 leaves as fast as its vapour pressure in the model allows at 325 to 350 and 425 to 650 °C in rev-vdW-DF2; 500 to 650 °C in r²SCAN+rVV10; 325 to 650 °C in optB88-vdW. That rate is an upper bound, and the pressure can be several powers of ten off, so any etching, onset or end of growth there is unsure. Up to 400 °C the film is etched as IrO3 in only some functionals (150 to 400 °C in RPBE), so that may be their error. At 150 °C that gas's vapour pressure is about 1e-13 Pa in rev-vdW-DF2, 1e-20 Pa in r²SCAN+rVV10, 1e-14 Pa in optB88-vdW and 1e4 Pa in RPBE. Near or below the simulated amounts of O*, DFT's layers rebuild the face or react, so their saturation is unsure, and a real face may go on reacting.", "optB88-vdW": 25.0}, {"member": "IrH(PF3)4", "note": "With shared crowding, 25 K. At 125 °C rev-vdW-DF2 favours solid IrO2 after O3, by 1.19 eV an atom. The model keeps such atoms on top, for another dose to remove, so a real film may be less pure, or that solid. IrO2 or IrO3 leaves as fast as its vapour pressure in the model allows at 325 to 350 and 425 to 650 °C in rev-vdW-DF2; 500 to 650 °C in r²SCAN+rVV10; 325 to 650 °C in optB88-vdW. That rate is an upper bound, and the pressure can be several powers of ten off, so any etching, onset or end of growth there is unsure. Only thresholds tell the two apart, so it may still rise in step with the dose. Up to 400 °C the film is etched as IrO3 in only some functionals (350 to 400 °C in rev-vdW-DF2; 375 to 400 °C in optB88-vdW; 50 to 400 °C in RPBE), so that may be their error. At 50 °C that gas's vapour pressure is about 1e-21 Pa in rev-vdW-DF2, 1e-30 Pa in r²SCAN+rVV10, 1e-22 Pa in optB88-vdW and 1e2 Pa in RPBE. Near or below the simulated amounts of O*, DFT's layers rebuild the face or react, so their saturation is unsure, and a real face may go on reacting.", "rev-vdW-DF2": 150.0, "RPBE": 0.0}]}]}